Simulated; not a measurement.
{"series": "Thermal ALD on Rh(211) with N2H4", "what_changes": "the metal's precursor", "about": "These values are gathered from the members' own records, and the series may have further members that aren't given here. A pair of members is compared in the methods that have both. The methods disagree on it if two put it in opposite orders, each by more than any stated margin, and it's otherwise too close to tell if one is within that margin. Signs are counted likewise. A percentage is null where the mean size is within the margin. Agreement between methods doesn't show that they're right.", "quantities": [{"quantity": "the lowest temperature at which the film grows, limited or not, in K", "methods_and_checks": ["Our own mean-field simulations of thermal ALD on one face of the film, every 25 °C from 50 to 650 °C, with rate constants from plane-wave DFT: rev-vdW-DF2's structures and vibrations, and each functional's single points. Doses are 10 Pa of the precursor for 2 s and 100 Pa of each co-reactant for 10 s. optB88-vdW is close kin to rev-vdW-DF2, and RPBE has no dispersion, which can give a molecule a false barrier to landing. The model has only the film's own surface and buries free carbon only where a quantity says so, so it can miss the decomposition that ends a real window. It assumes that by-products never return, so that an uphill cycle can run, that a dose of Si or B limits itself, and that just one layer of a compound film can react in a cycle, and mixes freely. It also assumes that H and a co-reactant's own species don't crowd the precursor's, though in DFT's layers they do. Many windows rest on that, so a note gives rev-vdW-DF2's value with shared crowding where it differs. Each cycle has its own list of steps, whose choice can change a carbon-bearing precursor's growth hundreds of times, and decide whether there is any. A full layer can jam, since a step's products need their whole size in it, which can give a false lack of growth. Growth counts as the film's where it's near its composition, the precursor doesn't go on depositing with its residues, and no one foreign solid stays favoured, with over one atom a nm² of its foreign elements on the face, through all the doses (in unlimited growth, the precursor's) of the last cycle, or of most of the last ones where they swing. One usually is after some dose, so a real film may be impure. Growth doesn't count as self-limited where a longer dose of the precursor, or of a co-reactant with Al or Zn, was found to raise the deposit steeply, to several layers. All four functionals put every checked deposition from a halide, a carbonyl or RuO4 too far uphill, by about half of its enthalpy's mean size, so a lack of growth, or etching, may be false even where they agree. This model missed our pass mark against published processes (70% of each outcome right, and temperatures within 50 K, better than guessing their median and 75% in order). So did an earlier version, whose cases guided its changes. It ran at its own doses, on flat faces, and is fitted to no case, but wasn't built blind to any. Growth counted, self-limited or not, at any temperature that the paper tried, unless one foreign solid stayed favoured. The figures are rev-vdW-DF2's. Its new cases are too few for a pass. Of 6 processes that grew the metal, it grew it in 3, but all of those are just old cases with one more dose. In 6 that grew an oxide or a nitride, it grew no metal, but nothing else either. For 7 precursors, its temperatures of decomposition were a mean 219 K from the published ones (42% of the absolute temperature; +162 K with its sign), or 120 K (23%; +40 K) if their carbon can become graphite, against 85 K for guessing their median. Many of the published ones are only upper bounds, and one is disputed. On the old cases, which are no test of the changes, it grew the metal in 19 of the 24 that did (RPBE in 4, and rev-vdW-DF2 in 2 if every adsorbate crowds every other), and wrongly in 3 of the 11 that didn't. It was off by 78 K (16%; +58 K) in 18 lowest reported temperatures of growth, against 47 K for guessing, and by 267 K (50%; +255 K) in 8 of decomposition, or 126 K (24%; +37 K) with graphite, against 86 K. Temperatures outside 50 to 650 °C count as those ends, and without graphite 9 of the 15 precursors didn't decompose below 650 °C. Most of the processes that grew the metal burn the ligands of Ru, Rh or Ir, and none confirms the model's growth from a chloride, or of a silicide or an aluminide. The model also missed our pass mark on published processes for Co, Cu, Ni, Pt, W and four nitrides, with no silicide or aluminide among them. They were listed beforehand, but the model was then changed after runs on closely related cycles, and a few weren't calculated. In rev-vdW-DF2 it grew the metal in 13 of 15 that did (7 if every adsorbate crowds every other, and 4 in RPBE), though two of those were only a Cu precursor's own decomposition. The count stayed at 13 until more of nitrogen's steps were added, which made it 14, but that came after these results had been seen, so the gain is no test. It grew the metal in just 2 of 12 more that had been set aside as poorer tests. It grew a conducting nitride in 2 of 10 that did, and only from 450 °C. Of 28 that gave an oxide, another nitride or nothing, it wrongly grew the conductor in 11 (4 with that crowding), and nothing in 14. With O₂ or O₃ as the only co-reactant, all 12 processes of Co, Cu, Ni and W really gave oxides, but it gave the metal in 7. It was off by a mean 122 K (23% of the absolute temperature; +89 K with its sign) in 11 lowest reported temperatures of growth, most of all on the nitrides, against 79 K for guessing their median. In 11 temperatures of decomposition, many only bounds and none on Cu or Ni, it was off by 264 K (51%; +264 K), or 135 K (26%; +84 K) with graphite, against 66 K. Those figures count as 650 °C the 2 that didn't grow below that, and the 7 that didn't decompose (1 with graphite)."], "members": [{"member": "Rh(C2H4)2(acac)", "note": "None up to 923 K in RPBE. With shared crowding, 648 K. The cycles already deposit from 398 K in rev-vdW-DF2 (solid C), 423 K in r²SCAN+rVV10 (solid C) and 398 K in optB88-vdW (solid C), and only the favouring of that solid keeps this from counting. How much of it would form wasn't calculated. At 350 °C rev-vdW-DF2 favours solid C after Rh(C2H4)2(acac), by 0.83 eV an atom. The model keeps such atoms on top, for another dose to remove, so a real film may be less pure, or that solid. In the model all sites are alike, and each fragment and top has the best place that was found, so on this face every site can act as the step's edge, and the terraces have no paths of their own. The precursor's carbon has no sink in the model's main runs, so any that stays shuts the face, and limits the growth by assumption. A lack of deposition by the precursor alone, or a window's upper end, is therefore no sign that it's stable. Only bare C atoms and chains become graphite, so any other fragments can jam the face, and delay that by over 100 K.", "rev-vdW-DF2": 523.0, "r²SCAN+rVV10": 548.0, "optB88-vdW": 498.0}, {"member": "Rh(C2H4)2Cp", "note": "With shared crowding, 673 K. The cycles already deposit from 523 K in rev-vdW-DF2 (solid C), 573 K in r²SCAN+rVV10 (solid C) and 523 K in optB88-vdW (solid C), and only the favouring of that solid keeps this from counting. How much of it would form wasn't calculated. At 375 °C rev-vdW-DF2 favours solid C after Rh(C2H4)2Cp, by 0.98 eV an atom. The model keeps such atoms on top, for another dose to remove, so a real film may be less pure, or that solid. In the model all sites are alike, and each fragment and top has the best place that was found, so on this face every site can act as the step's edge, and the terraces have no paths of their own. As the precursor lands, a ligand already lets go of much of its hold on the metal, so its binding includes that, and its first barriers aren't those of the whole molecule. Whether a search finds such a form is partly chance, and can make similar precursors' binding differ by over 2 eV. The precursor's carbon has no sink in the model's main runs, so any that stays shuts the face, and limits the growth by assumption. A lack of deposition by the precursor alone, or a window's upper end, is therefore no sign that it's stable. In the other limit, if its carbon can also become graphite with no barrier, which may be too easy, the precursor alone first goes on depositing at 325 °C in rev-vdW-DF2. Only bare C atoms and chains become graphite, so any other fragments can jam the face, and delay that by over 100 K.", "rev-vdW-DF2": 623.0, "r²SCAN+rVV10": 598.0, "optB88-vdW": 598.0, "RPBE": 523.0}, {"member": "Rh(CH2CHCH2)(CO)2", "note": "With shared crowding, none. The cycles already deposit from 348 K in rev-vdW-DF2 (solid C), 373 K in r²SCAN+rVV10 (solid C), 348 K in optB88-vdW (solid C) and 323 K in RPBE (solid C), and only the favouring of that solid keeps this from counting. How much of it would form wasn't calculated. At 375 °C rev-vdW-DF2 favours solid C after Rh(CH2CHCH2)(CO)2, by 1.14 eV an atom. The model keeps such atoms on top, for another dose to remove, so a real film may be less pure, or that solid. In the model all sites are alike, and each fragment and top has the best place that was found, so on this face every site can act as the step's edge, and the terraces have no paths of their own. As the precursor lands, a ligand already lets go of much of its hold on the metal, so its binding includes that, and its first barriers aren't those of the whole molecule. Whether a search finds such a form is partly chance, and can make similar precursors' binding differ by over 2 eV. The precursor's carbon has no sink in the model's main runs, so any that stays shuts the face, and limits the growth by assumption. A lack of deposition by the precursor alone, or a window's upper end, is therefore no sign that it's stable. Only bare C atoms and chains become graphite, so any other fragments can jam the face, and delay that by over 100 K.", "rev-vdW-DF2": 598.0, "r²SCAN+rVV10": 573.0, "optB88-vdW": 523.0, "RPBE": 548.0}, {"member": "Rh(CH2CHCH2)3", "note": "With shared crowding, 648 K. The cycles already deposit from 423 K in rev-vdW-DF2 (solid C), 423 K in r²SCAN+rVV10 (solid C) and 423 K in optB88-vdW (solid C), and only the favouring of that solid keeps this from counting. How much of it would form wasn't calculated. At 375 °C rev-vdW-DF2 favours solid C after Rh(CH2CHCH2)3, by 1.08 eV an atom. The model keeps such atoms on top, for another dose to remove, so a real film may be less pure, or that solid. In the model all sites are alike, and each fragment and top has the best place that was found, so on this face every site can act as the step's edge, and the terraces have no paths of their own. As the precursor lands, a ligand already lets go of much of its hold on the metal, so its binding includes that, and its first barriers aren't those of the whole molecule. Whether a search finds such a form is partly chance, and can make similar precursors' binding differ by over 2 eV. The precursor's carbon has no sink in the model's main runs, so any that stays shuts the face, and limits the growth by assumption. A lack of deposition by the precursor alone, or a window's upper end, is therefore no sign that it's stable. In the other limit, if its carbon can also become graphite with no barrier, which may be too easy, the precursor alone first goes on depositing at 225 °C in rev-vdW-DF2. Only bare C atoms and chains become graphite, so any other fragments can jam the face, and delay that by over 100 K.", "rev-vdW-DF2": 598.0, "r²SCAN+rVV10": 573.0, "optB88-vdW": 523.0, "RPBE": 548.0}, {"member": "Rh(CH2CHCHCH2)Cp", "note": "With shared crowding, 673 K. The cycles already deposit from 573 K in rev-vdW-DF2 (solid C), 573 K in r²SCAN+rVV10 (solid C), 548 K in optB88-vdW (solid C) and 548 K in RPBE (solid C), and only the favouring of that solid keeps this from counting. How much of it would form wasn't calculated. At 375 °C rev-vdW-DF2 favours solid C after Rh(CH2CHCHCH2)Cp, by 1.08 eV an atom. The model keeps such atoms on top, for another dose to remove, so a real film may be less pure, or that solid. In the model all sites are alike, and each fragment and top has the best place that was found, so on this face every site can act as the step's edge, and the terraces have no paths of their own. As the precursor lands, a ligand already lets go of much of its hold on the metal, so its binding includes that, and its first barriers aren't those of the whole molecule. Whether a search finds such a form is partly chance, and can make similar precursors' binding differ by over 2 eV. The precursor's carbon has no sink in the model's main runs, so any that stays shuts the face, and limits the growth by assumption. A lack of deposition by the precursor alone, or a window's upper end, is therefore no sign that it's stable. In the other limit, if its carbon can also become graphite with no barrier, which may be too easy, the precursor alone first goes on depositing at 325 °C in rev-vdW-DF2. Only bare C atoms and chains become graphite, so any other fragments can jam the face, and delay that by over 100 K.", "rev-vdW-DF2": 623.0, "r²SCAN+rVV10": 623.0, "optB88-vdW": 598.0, "RPBE": 573.0}, {"member": "Rh(EtCp)(chd)", "note": "Perhaps lower in RPBE. With shared crowding, 698 K. The cycles already deposit from 598 K in rev-vdW-DF2 (solid C), 623 K in r²SCAN+rVV10 (solid C) and 573 K in optB88-vdW (solid C), and only the favouring of that solid keeps this from counting. How much of it would form wasn't calculated. At 375 °C rev-vdW-DF2 favours solid C after Rh(EtCp)(chd), by 0.70 eV an atom. The model keeps such atoms on top, for another dose to remove, so a real film may be less pure, or that solid. At 450 to 650 °C in RPBE the deposit rises in step with the precursor's dose, though the precursor alone deposits almost nothing. That run has only the shared steps, and may crowd the precursor's own O, N or Si differently, so either result may be false. In the model all sites are alike, and each fragment and top has the best place that was found, so on this face every site can act as the step's edge, and the terraces have no paths of their own. As the precursor lands, a ligand already lets go of much of its hold on the metal, so its binding includes that, and its first barriers aren't those of the whole molecule. Whether a search finds such a form is partly chance, and can make similar precursors' binding differ by over 2 eV. The precursor's carbon has no sink in the model's main runs, so any that stays shuts the face, and limits the growth by assumption. A lack of deposition by the precursor alone, or a window's upper end, is therefore no sign that it's stable. Only bare C atoms and chains become graphite, so any other fragments can jam the face, and delay that by over 100 K. Only thresholds tell the two apart, so it may still rise in step with the dose. ", "rev-vdW-DF2": 623.0, "r²SCAN+rVV10": 648.0, "optB88-vdW": 623.0, "RPBE": 323.0}, {"member": "Rh(EtCp)(cod)", "note": "None up to 923 K in RPBE. With shared crowding, 698 K. The cycles already deposit from 573 K in rev-vdW-DF2 (solid C), 598 K in r²SCAN+rVV10 (solid C) and 548 K in optB88-vdW (solid C), and only the favouring of that solid keeps this from counting. How much of it would form wasn't calculated. At 375 °C rev-vdW-DF2 favours solid C after Rh(EtCp)(cod), by 0.67 eV an atom. The model keeps such atoms on top, for another dose to remove, so a real film may be less pure, or that solid. In the model all sites are alike, and each fragment and top has the best place that was found, so on this face every site can act as the step's edge, and the terraces have no paths of their own. As the precursor lands, a ligand already lets go of much of its hold on the metal, so its binding includes that, and its first barriers aren't those of the whole molecule. Whether a search finds such a form is partly chance, and can make similar precursors' binding differ by over 2 eV. The precursor's carbon has no sink in the model's main runs, so any that stays shuts the face, and limits the growth by assumption. A lack of deposition by the precursor alone, or a window's upper end, is therefore no sign that it's stable. Only bare C atoms and chains become graphite, so any other fragments can jam the face, and delay that by over 100 K.", "rev-vdW-DF2": 623.0, "r²SCAN+rVV10": 648.0, "optB88-vdW": 623.0}, {"member": "Rh(MeCp)(chd)", "note": "With shared crowding, 748 K. The cycles already deposit from 323 K in rev-vdW-DF2 (solid C), 598 K in r²SCAN+rVV10 (solid C) and 323 K in optB88-vdW (solid C), and only the favouring of that solid keeps this from counting. How much of it would form wasn't calculated. At 375 °C rev-vdW-DF2 favours solid C after Rh(MeCp)(chd), by 0.83 eV an atom. The model keeps such atoms on top, for another dose to remove, so a real film may be less pure, or that solid. At 475 °C in optB88-vdW the deposit rises in step with the precursor's dose, though the precursor alone deposits almost nothing. That run has only the shared steps, and may crowd the precursor's own O, N or Si differently, so either result may be false. In the model all sites are alike, and each fragment and top has the best place that was found, so on this face every site can act as the step's edge, and the terraces have no paths of their own. As the precursor lands, a ligand already lets go of much of its hold on the metal, so its binding includes that, and its first barriers aren't those of the whole molecule. Whether a search finds such a form is partly chance, and can make similar precursors' binding differ by over 2 eV. The precursor's carbon has no sink in the model's main runs, so any that stays shuts the face, and limits the growth by assumption. A lack of deposition by the precursor alone, or a window's upper end, is therefore no sign that it's stable. In the other limit, if its carbon can also become graphite with no barrier, which may be too easy, the precursor alone first goes on depositing at 100 °C in rev-vdW-DF2. Only bare C atoms and chains become graphite, so any other fragments can jam the face, and delay that by over 100 K. Only thresholds tell the two apart, so it may still rise in step with the dose. ", "rev-vdW-DF2": 623.0, "r²SCAN+rVV10": 648.0, "optB88-vdW": 723.0, "RPBE": 898.0}, {"member": "Rh(acac)(CO)2", "note": "With shared crowding, 648 K. The cycles already deposit from 373 K in rev-vdW-DF2 (solid C), 423 K in r²SCAN+rVV10 (solid C), 398 K in optB88-vdW (solid C) and 498 K in RPBE (solid C), and only the favouring of that solid keeps this from counting. How much of it would form wasn't calculated. At 325 °C rev-vdW-DF2 favours solid C after Rh(acac)(CO)2, by 1.02 eV an atom. The model keeps such atoms on top, for another dose to remove, so a real film may be less pure, or that solid. In the model all sites are alike, and each fragment and top has the best place that was found, so on this face every site can act as the step's edge, and the terraces have no paths of their own. As the precursor lands, a ligand already lets go of much of its hold on the metal, so its binding includes that, and its first barriers aren't those of the whole molecule. Whether a search finds such a form is partly chance, and can make similar precursors' binding differ by over 2 eV. The precursor's carbon has no sink in the model's main runs, so any that stays shuts the face, and limits the growth by assumption. A lack of deposition by the precursor alone, or a window's upper end, is therefore no sign that it's stable. In the other limit, if its carbon can also become graphite with no barrier, which may be too easy, the precursor alone first goes on depositing at 125 °C in rev-vdW-DF2. Only bare C atoms and chains become graphite, so any other fragments can jam the face, and delay that by over 100 K.", "rev-vdW-DF2": 498.0, "r²SCAN+rVV10": 498.0, "optB88-vdW": 498.0, "RPBE": 523.0}, {"member": "Rh(acac)(cod)", "note": "None up to 923 K in RPBE. With shared crowding, 673 K. The cycles already deposit from 573 K in rev-vdW-DF2 (solid C) and 598 K in optB88-vdW (solid C), and only the favouring of that solid keeps this from counting. How much of it would form wasn't calculated. At 375 °C rev-vdW-DF2 favours solid C after Rh(acac)(cod), by 0.79 eV an atom. The model keeps such atoms on top, for another dose to remove, so a real film may be less pure, or that solid. In the model all sites are alike, and each fragment and top has the best place that was found, so on this face every site can act as the step's edge, and the terraces have no paths of their own. As the precursor lands, a ligand already lets go of much of its hold on the metal, so its binding includes that, and its first barriers aren't those of the whole molecule. Whether a search finds such a form is partly chance, and can make similar precursors' binding differ by over 2 eV. The precursor's carbon has no sink in the model's main runs, so any that stays shuts the face, and limits the growth by assumption. A lack of deposition by the precursor alone, or a window's upper end, is therefore no sign that it's stable. Only bare C atoms and chains become graphite, so any other fragments can jam the face, and delay that by over 100 K.", "rev-vdW-DF2": 623.0, "r²SCAN+rVV10": 598.0, "optB88-vdW": 623.0}, {"member": "Rh(acac)3", "note": "None up to 923 K in RPBE. With shared crowding, 648 K. The cycles already deposit from 473 K in rev-vdW-DF2 (solid C) and 473 K in optB88-vdW (solid C), and only the favouring of that solid keeps this from counting. How much of it would form wasn't calculated. At 325 °C rev-vdW-DF2 favours solid C after Rh(acac)3, by 0.61 eV an atom. The model keeps such atoms on top, for another dose to remove, so a real film may be less pure, or that solid. In the model all sites are alike, and each fragment and top has the best place that was found, so on this face every site can act as the step's edge, and the terraces have no paths of their own. The precursor's carbon has no sink in the model's main runs, so any that stays shuts the face, and limits the growth by assumption. A lack of deposition by the precursor alone, or a window's upper end, is therefore no sign that it's stable. Only bare C atoms and chains become graphite, so any other fragments can jam the face, and delay that by over 100 K.", "rev-vdW-DF2": 498.0, "r²SCAN+rVV10": 523.0, "optB88-vdW": 498.0}, {"member": "Rh(cod)Cp", "note": "None up to 923 K in RPBE. With shared crowding, 698 K. The cycles already deposit from 573 K in rev-vdW-DF2 (solid C), 598 K in r²SCAN+rVV10 (solid C) and 573 K in optB88-vdW (solid C), and only the favouring of that solid keeps this from counting. How much of it would form wasn't calculated. At 375 °C rev-vdW-DF2 favours solid C after Rh(cod)Cp, by 1.07 eV an atom. The model keeps such atoms on top, for another dose to remove, so a real film may be less pure, or that solid. In the model all sites are alike, and each fragment and top has the best place that was found, so on this face every site can act as the step's edge, and the terraces have no paths of their own. As the precursor lands, a ligand already lets go of much of its hold on the metal, so its binding includes that, and its first barriers aren't those of the whole molecule. Whether a search finds such a form is partly chance, and can make similar precursors' binding differ by over 2 eV. The precursor's carbon has no sink in the model's main runs, so any that stays shuts the face, and limits the growth by assumption. A lack of deposition by the precursor alone, or a window's upper end, is therefore no sign that it's stable. In the other limit, if its carbon can also become graphite with no barrier, which may be too easy, the precursor alone first goes on depositing at 300 °C in rev-vdW-DF2. Only bare C atoms and chains become graphite, so any other fragments can jam the face, and delay that by over 100 K. Such swings need the model's uniform layer, and may not be real.", "rev-vdW-DF2": 623.0, "r²SCAN+rVV10": 648.0, "optB88-vdW": 623.0}, {"member": "Rh(hfac)(CO)2", "note": "With shared crowding, 623 K. The cycles already deposit from 473 K in rev-vdW-DF2 (solid C), 523 K in r²SCAN+rVV10 (solid C), 448 K in optB88-vdW (solid C) and 423 K in RPBE (solid C), and only the favouring of that solid keeps this from counting. How much of it would form wasn't calculated. At 325 °C rev-vdW-DF2 favours solid C after Rh(hfac)(CO)2, by 0.82 eV an atom. The model keeps such atoms on top, for another dose to remove, so a real film may be less pure, or that solid. In the model all sites are alike, and each fragment and top has the best place that was found, so on this face every site can act as the step's edge, and the terraces have no paths of their own. As the precursor lands, a ligand already lets go of much of its hold on the metal, so its binding includes that, and its first barriers aren't those of the whole molecule. Whether a search finds such a form is partly chance, and can make similar precursors' binding differ by over 2 eV. The precursor's carbon has no sink in the model's main runs, so any that stays shuts the face, and limits the growth by assumption. A lack of deposition by the precursor alone, or a window's upper end, is therefore no sign that it's stable. In the other limit, if its carbon can also become graphite with no barrier, which may be too easy, the precursor alone still stops up to 650 °C in rev-vdW-DF2. Other residues, or fragments that don't reach bare C, can still shut the face, so that is no sign of stability either.", "rev-vdW-DF2": 523.0, "r²SCAN+rVV10": 548.0, "optB88-vdW": 498.0, "RPBE": 523.0}, {"member": "RhCp(CO)2", "note": "With shared crowding, 698 K. The cycles already deposit from 573 K in rev-vdW-DF2 (solid C), 573 K in r²SCAN+rVV10 (solid C), 548 K in optB88-vdW (solid C) and 548 K in RPBE (solid C), and only the favouring of that solid keeps this from counting. How much of it would form wasn't calculated. At 375 °C rev-vdW-DF2 favours solid C after RhCp(CO)2, by 1.15 eV an atom. The model keeps such atoms on top, for another dose to remove, so a real film may be less pure, or that solid. In the model all sites are alike, and each fragment and top has the best place that was found, so on this face every site can act as the step's edge, and the terraces have no paths of their own. As the precursor lands, a ligand already lets go of much of its hold on the metal, so its binding includes that, and its first barriers aren't those of the whole molecule. Whether a search finds such a form is partly chance, and can make similar precursors' binding differ by over 2 eV. The precursor's carbon has no sink in the model's main runs, so any that stays shuts the face, and limits the growth by assumption. A lack of deposition by the precursor alone, or a window's upper end, is therefore no sign that it's stable. In the other limit, if its carbon can also become graphite with no barrier, which may be too easy, the precursor alone first goes on depositing at 350 °C in rev-vdW-DF2. Only bare C atoms and chains become graphite, so any other fragments can jam the face, and delay that by over 100 K.", "rev-vdW-DF2": 623.0, "r²SCAN+rVV10": 623.0, "optB88-vdW": 598.0, "RPBE": 573.0}, {"member": "[RhCl(CO)2]2", "note": "Perhaps lower in rev-vdW-DF2, optB88-vdW and RPBE. In the model all sites are alike, and each fragment and top has the best place that was found, so on this face every site can act as the step's edge, and the terraces have no paths of their own. The precursor's carbon has no sink in the model's main runs, so any that stays shuts the face, and limits the growth by assumption. A lack of deposition by the precursor alone, or a window's upper end, is therefore no sign that it's stable. Only bare C atoms and chains become graphite, so any other fragments can jam the face, and delay that by over 100 K. RhCl3 (which is assumed to be as volatile as RhI3) leaves as fast as its vapour pressure in the model allows at 475 to 575 °C in rev-vdW-DF2; 550 to 650 °C in r²SCAN+rVV10; 525 to 650 °C in optB88-vdW. That rate is an upper bound, and the pressure can be several powers of ten off, so any etching, onset or end of growth there is unsure.", "rev-vdW-DF2": 323.0, "r²SCAN+rVV10": 348.0, "optB88-vdW": 323.0, "RPBE": 323.0}, {"member": "[RhCl(PF3)2]2", "note": "Perhaps lower in rev-vdW-DF2, r²SCAN+rVV10, optB88-vdW and RPBE. With shared crowding, 348 K. In the model all sites are alike, and each fragment and top has the best place that was found, so on this face every site can act as the step's edge, and the terraces have no paths of their own. RhCl3 (which is assumed to be as volatile as RhI3) leaves as fast as its vapour pressure in the model allows at 550 to 625 °C in r²SCAN+rVV10; 525 to 550 °C in optB88-vdW. That rate is an upper bound, and the pressure can be several powers of ten off, so any etching, onset or end of growth there is unsure.", "rev-vdW-DF2": 323.0, "r²SCAN+rVV10": 323.0, "optB88-vdW": 323.0, "RPBE": 323.0}], "agreement": {"margin": 25.0, "all methods but RPBE": {"on_each_member's_sign": {"agree": 16, "disagree": 0}, "on_each_pair's_order": {"agree": 60, "disagree": 0, "too_close_to_tell": 60}}, "all methods": {"on_each_member's_sign": {"agree": 16, "disagree": 0}, "on_each_pair's_order": {"agree": 54, "disagree": 5, "too_close_to_tell": 61}}, "r²SCAN+rVV10 against rev-vdW-DF2": {"on_each_member's_sign": {"agree": 16, "disagree": 0}, "on_each_pair's_order": {"agree": 64, "disagree": 0, "too_close_to_tell": 56}, "mean_difference": 6.25, "mean_absolute_difference_as_percent_of_the_mean_size": 3.4, "mean_absolute_difference_in_changes_between_members_as_percent_of_their_mean_size": 23.0}, "optB88-vdW against rev-vdW-DF2": {"on_each_member's_sign": {"agree": 16, "disagree": 0}, "on_each_pair's_order": {"agree": 60, "disagree": 0, "too_close_to_tell": 60}, "mean_difference": -10.9, "mean_absolute_difference_as_percent_of_the_mean_size": 4.2, "mean_absolute_difference_in_changes_between_members_as_percent_of_their_mean_size": 36.7}, "RPBE against rev-vdW-DF2": {"on_each_member's_sign": {"agree": 11, "disagree": 0}, "on_each_pair's_order": {"agree": 22, "disagree": 2, "too_close_to_tell": 31}, "mean_difference": -27.3, "mean_absolute_difference_as_percent_of_the_mean_size": 15.1, "mean_absolute_difference_in_changes_between_members_as_percent_of_their_mean_size": 111.4}}}, {"quantity": "the lowest temperature at which the precursor by itself goes on depositing its metal, or a carbide, nitride, oxide or phosphide of it, in K", "methods_and_checks": ["Our own mean-field simulations of thermal ALD on one face of the film, every 25 °C from 50 to 650 °C, with rate constants from plane-wave DFT: rev-vdW-DF2's structures and vibrations, and each functional's single points. Doses are 10 Pa of the precursor for 2 s and 100 Pa of each co-reactant for 10 s. optB88-vdW is close kin to rev-vdW-DF2, and RPBE has no dispersion, which can give a molecule a false barrier to landing. The model has only the film's own surface and buries free carbon only where a quantity says so, so it can miss the decomposition that ends a real window. It assumes that by-products never return, so that an uphill cycle can run, that a dose of Si or B limits itself, and that just one layer of a compound film can react in a cycle, and mixes freely. It also assumes that H and a co-reactant's own species don't crowd the precursor's, though in DFT's layers they do. Many windows rest on that, so a note gives rev-vdW-DF2's value with shared crowding where it differs. Each cycle has its own list of steps, whose choice can change a carbon-bearing precursor's growth hundreds of times, and decide whether there is any. A full layer can jam, since a step's products need their whole size in it, which can give a false lack of growth. Growth counts as the film's where it's near its composition, the precursor doesn't go on depositing with its residues, and no one foreign solid stays favoured, with over one atom a nm² of its foreign elements on the face, through all the doses (in unlimited growth, the precursor's) of the last cycle, or of most of the last ones where they swing. One usually is after some dose, so a real film may be impure. Growth doesn't count as self-limited where a longer dose of the precursor, or of a co-reactant with Al or Zn, was found to raise the deposit steeply, to several layers. All four functionals put every checked deposition from a halide, a carbonyl or RuO4 too far uphill, by about half of its enthalpy's mean size, so a lack of growth, or etching, may be false even where they agree. This model missed our pass mark against published processes (70% of each outcome right, and temperatures within 50 K, better than guessing their median and 75% in order). So did an earlier version, whose cases guided its changes. It ran at its own doses, on flat faces, and is fitted to no case, but wasn't built blind to any. Growth counted, self-limited or not, at any temperature that the paper tried, unless one foreign solid stayed favoured. The figures are rev-vdW-DF2's. Its new cases are too few for a pass. Of 6 processes that grew the metal, it grew it in 3, but all of those are just old cases with one more dose. In 6 that grew an oxide or a nitride, it grew no metal, but nothing else either. For 7 precursors, its temperatures of decomposition were a mean 219 K from the published ones (42% of the absolute temperature; +162 K with its sign), or 120 K (23%; +40 K) if their carbon can become graphite, against 85 K for guessing their median. Many of the published ones are only upper bounds, and one is disputed. On the old cases, which are no test of the changes, it grew the metal in 19 of the 24 that did (RPBE in 4, and rev-vdW-DF2 in 2 if every adsorbate crowds every other), and wrongly in 3 of the 11 that didn't. It was off by 78 K (16%; +58 K) in 18 lowest reported temperatures of growth, against 47 K for guessing, and by 267 K (50%; +255 K) in 8 of decomposition, or 126 K (24%; +37 K) with graphite, against 86 K. Temperatures outside 50 to 650 °C count as those ends, and without graphite 9 of the 15 precursors didn't decompose below 650 °C. Most of the processes that grew the metal burn the ligands of Ru, Rh or Ir, and none confirms the model's growth from a chloride, or of a silicide or an aluminide. The model also missed our pass mark on published processes for Co, Cu, Ni, Pt, W and four nitrides, with no silicide or aluminide among them. They were listed beforehand, but the model was then changed after runs on closely related cycles, and a few weren't calculated. In rev-vdW-DF2 it grew the metal in 13 of 15 that did (7 if every adsorbate crowds every other, and 4 in RPBE), though two of those were only a Cu precursor's own decomposition. The count stayed at 13 until more of nitrogen's steps were added, which made it 14, but that came after these results had been seen, so the gain is no test. It grew the metal in just 2 of 12 more that had been set aside as poorer tests. It grew a conducting nitride in 2 of 10 that did, and only from 450 °C. Of 28 that gave an oxide, another nitride or nothing, it wrongly grew the conductor in 11 (4 with that crowding), and nothing in 14. With O₂ or O₃ as the only co-reactant, all 12 processes of Co, Cu, Ni and W really gave oxides, but it gave the metal in 7. It was off by a mean 122 K (23% of the absolute temperature; +89 K with its sign) in 11 lowest reported temperatures of growth, most of all on the nitrides, against 79 K for guessing their median. In 11 temperatures of decomposition, many only bounds and none on Cu or Ni, it was off by 264 K (51%; +264 K), or 135 K (26%; +84 K) with graphite, against 66 K. Those figures count as 650 °C the 2 that didn't grow below that, and the 7 that didn't decompose (1 with graphite)."], "members": [{"member": "Rh(C2H4)2(acac)", "note": "No temperature can be given in rev-vdW-DF2, r²SCAN+rVV10, optB88-vdW and RPBE. In the model all sites are alike, and each fragment and top has the best place that was found, so on this face every site can act as the step's edge, and the terraces have no paths of their own. The precursor's carbon has no sink in the model's main runs, so any that stays shuts the face, and limits the growth by assumption. A lack of deposition by the precursor alone, or a window's upper end, is therefore no sign that it's stable. Only bare C atoms and chains become graphite, so any other fragments can jam the face, and delay that by over 100 K."}, {"member": "Rh(C2H4)2Cp", "note": "No temperature can be given in rev-vdW-DF2, r²SCAN+rVV10, optB88-vdW and RPBE. In the model all sites are alike, and each fragment and top has the best place that was found, so on this face every site can act as the step's edge, and the terraces have no paths of their own. As the precursor lands, a ligand already lets go of much of its hold on the metal, so its binding includes that, and its first barriers aren't those of the whole molecule. Whether a search finds such a form is partly chance, and can make similar precursors' binding differ by over 2 eV. The precursor's carbon has no sink in the model's main runs, so any that stays shuts the face, and limits the growth by assumption. A lack of deposition by the precursor alone, or a window's upper end, is therefore no sign that it's stable. In the other limit, if its carbon can also become graphite with no barrier, which may be too easy, the precursor alone first goes on depositing at 325 °C in rev-vdW-DF2. Only bare C atoms and chains become graphite, so any other fragments can jam the face, and delay that by over 100 K."}, {"member": "Rh(CH2CHCH2)(CO)2", "note": "With shared crowding, 523 K. In the model all sites are alike, and each fragment and top has the best place that was found, so on this face every site can act as the step's edge, and the terraces have no paths of their own. As the precursor lands, a ligand already lets go of much of its hold on the metal, so its binding includes that, and its first barriers aren't those of the whole molecule. Whether a search finds such a form is partly chance, and can make similar precursors' binding differ by over 2 eV. The precursor's carbon has no sink in the model's main runs, so any that stays shuts the face, and limits the growth by assumption. A lack of deposition by the precursor alone, or a window's upper end, is therefore no sign that it's stable. Only bare C atoms and chains become graphite, so any other fragments can jam the face, and delay that by over 100 K.", "rev-vdW-DF2": 723.0, "r²SCAN+rVV10": 748.0, "optB88-vdW": 548.0, "RPBE": 723.0}, {"member": "Rh(CH2CHCH2)3", "note": "No temperature can be given in rev-vdW-DF2, r²SCAN+rVV10, optB88-vdW and RPBE. With shared crowding, 873 K. In the model all sites are alike, and each fragment and top has the best place that was found, so on this face every site can act as the step's edge, and the terraces have no paths of their own. As the precursor lands, a ligand already lets go of much of its hold on the metal, so its binding includes that, and its first barriers aren't those of the whole molecule. Whether a search finds such a form is partly chance, and can make similar precursors' binding differ by over 2 eV. The precursor's carbon has no sink in the model's main runs, so any that stays shuts the face, and limits the growth by assumption. A lack of deposition by the precursor alone, or a window's upper end, is therefore no sign that it's stable. In the other limit, if its carbon can also become graphite with no barrier, which may be too easy, the precursor alone first goes on depositing at 225 °C in rev-vdW-DF2. Only bare C atoms and chains become graphite, so any other fragments can jam the face, and delay that by over 100 K."}, {"member": "Rh(CH2CHCHCH2)Cp", "note": "No temperature can be given in rev-vdW-DF2, r²SCAN+rVV10, optB88-vdW and RPBE. In the model all sites are alike, and each fragment and top has the best place that was found, so on this face every site can act as the step's edge, and the terraces have no paths of their own. As the precursor lands, a ligand already lets go of much of its hold on the metal, so its binding includes that, and its first barriers aren't those of the whole molecule. Whether a search finds such a form is partly chance, and can make similar precursors' binding differ by over 2 eV. The precursor's carbon has no sink in the model's main runs, so any that stays shuts the face, and limits the growth by assumption. A lack of deposition by the precursor alone, or a window's upper end, is therefore no sign that it's stable. In the other limit, if its carbon can also become graphite with no barrier, which may be too easy, the precursor alone first goes on depositing at 325 °C in rev-vdW-DF2. Only bare C atoms and chains become graphite, so any other fragments can jam the face, and delay that by over 100 K."}, {"member": "Rh(EtCp)(chd)", "note": "No temperature can be given in rev-vdW-DF2, r²SCAN+rVV10 and optB88-vdW. Perhaps lower in RPBE. At 450 to 650 °C in RPBE the deposit rises in step with the precursor's dose, though the precursor alone deposits almost nothing. That run has only the shared steps, and may crowd the precursor's own O, N or Si differently, so either result may be false. In the model all sites are alike, and each fragment and top has the best place that was found, so on this face every site can act as the step's edge, and the terraces have no paths of their own. As the precursor lands, a ligand already lets go of much of its hold on the metal, so its binding includes that, and its first barriers aren't those of the whole molecule. Whether a search finds such a form is partly chance, and can make similar precursors' binding differ by over 2 eV. The precursor's carbon has no sink in the model's main runs, so any that stays shuts the face, and limits the growth by assumption. A lack of deposition by the precursor alone, or a window's upper end, is therefore no sign that it's stable. Only bare C atoms and chains become graphite, so any other fragments can jam the face, and delay that by over 100 K.", "RPBE": 323.0}, {"member": "Rh(EtCp)(cod)", "note": "No temperature can be given in rev-vdW-DF2, r²SCAN+rVV10, optB88-vdW and RPBE. In the model all sites are alike, and each fragment and top has the best place that was found, so on this face every site can act as the step's edge, and the terraces have no paths of their own. As the precursor lands, a ligand already lets go of much of its hold on the metal, so its binding includes that, and its first barriers aren't those of the whole molecule. Whether a search finds such a form is partly chance, and can make similar precursors' binding differ by over 2 eV. The precursor's carbon has no sink in the model's main runs, so any that stays shuts the face, and limits the growth by assumption. A lack of deposition by the precursor alone, or a window's upper end, is therefore no sign that it's stable. Only bare C atoms and chains become graphite, so any other fragments can jam the face, and delay that by over 100 K."}, {"member": "Rh(MeCp)(chd)", "note": "No temperature can be given in r²SCAN+rVV10 and RPBE. Perhaps lower in optB88-vdW. With shared crowding, 323 K. At 475 °C in optB88-vdW the deposit rises in step with the precursor's dose, though the precursor alone deposits almost nothing. That run has only the shared steps, and may crowd the precursor's own O, N or Si differently, so either result may be false. In the model all sites are alike, and each fragment and top has the best place that was found, so on this face every site can act as the step's edge, and the terraces have no paths of their own. As the precursor lands, a ligand already lets go of much of its hold on the metal, so its binding includes that, and its first barriers aren't those of the whole molecule. Whether a search finds such a form is partly chance, and can make similar precursors' binding differ by over 2 eV. The precursor's carbon has no sink in the model's main runs, so any that stays shuts the face, and limits the growth by assumption. A lack of deposition by the precursor alone, or a window's upper end, is therefore no sign that it's stable. In the other limit, if its carbon can also become graphite with no barrier, which may be too easy, the precursor alone first goes on depositing at 100 °C in rev-vdW-DF2. Only bare C atoms and chains become graphite, so any other fragments can jam the face, and delay that by over 100 K.", "rev-vdW-DF2": 448.0, "optB88-vdW": 323.0}, {"member": "Rh(acac)(CO)2", "note": "No temperature can be given in rev-vdW-DF2, r²SCAN+rVV10, optB88-vdW and RPBE. In the model all sites are alike, and each fragment and top has the best place that was found, so on this face every site can act as the step's edge, and the terraces have no paths of their own. As the precursor lands, a ligand already lets go of much of its hold on the metal, so its binding includes that, and its first barriers aren't those of the whole molecule. Whether a search finds such a form is partly chance, and can make similar precursors' binding differ by over 2 eV. The precursor's carbon has no sink in the model's main runs, so any that stays shuts the face, and limits the growth by assumption. A lack of deposition by the precursor alone, or a window's upper end, is therefore no sign that it's stable. In the other limit, if its carbon can also become graphite with no barrier, which may be too easy, the precursor alone first goes on depositing at 125 °C in rev-vdW-DF2. Only bare C atoms and chains become graphite, so any other fragments can jam the face, and delay that by over 100 K."}, {"member": "Rh(acac)(cod)", "note": "No temperature can be given in rev-vdW-DF2, r²SCAN+rVV10, optB88-vdW and RPBE. In the model all sites are alike, and each fragment and top has the best place that was found, so on this face every site can act as the step's edge, and the terraces have no paths of their own. As the precursor lands, a ligand already lets go of much of its hold on the metal, so its binding includes that, and its first barriers aren't those of the whole molecule. Whether a search finds such a form is partly chance, and can make similar precursors' binding differ by over 2 eV. The precursor's carbon has no sink in the model's main runs, so any that stays shuts the face, and limits the growth by assumption. A lack of deposition by the precursor alone, or a window's upper end, is therefore no sign that it's stable. Only bare C atoms and chains become graphite, so any other fragments can jam the face, and delay that by over 100 K."}, {"member": "Rh(acac)3", "note": "No temperature can be given in rev-vdW-DF2, r²SCAN+rVV10, optB88-vdW and RPBE. In the model all sites are alike, and each fragment and top has the best place that was found, so on this face every site can act as the step's edge, and the terraces have no paths of their own. The precursor's carbon has no sink in the model's main runs, so any that stays shuts the face, and limits the growth by assumption. A lack of deposition by the precursor alone, or a window's upper end, is therefore no sign that it's stable. Only bare C atoms and chains become graphite, so any other fragments can jam the face, and delay that by over 100 K."}, {"member": "Rh(cod)Cp", "note": "No temperature can be given in rev-vdW-DF2, r²SCAN+rVV10, optB88-vdW and RPBE. In the model all sites are alike, and each fragment and top has the best place that was found, so on this face every site can act as the step's edge, and the terraces have no paths of their own. As the precursor lands, a ligand already lets go of much of its hold on the metal, so its binding includes that, and its first barriers aren't those of the whole molecule. Whether a search finds such a form is partly chance, and can make similar precursors' binding differ by over 2 eV. The precursor's carbon has no sink in the model's main runs, so any that stays shuts the face, and limits the growth by assumption. A lack of deposition by the precursor alone, or a window's upper end, is therefore no sign that it's stable. In the other limit, if its carbon can also become graphite with no barrier, which may be too easy, the precursor alone first goes on depositing at 300 °C in rev-vdW-DF2. Only bare C atoms and chains become graphite, so any other fragments can jam the face, and delay that by over 100 K."}, {"member": "Rh(hfac)(CO)2", "note": "No temperature can be given in rev-vdW-DF2, r²SCAN+rVV10, optB88-vdW and RPBE. In the model all sites are alike, and each fragment and top has the best place that was found, so on this face every site can act as the step's edge, and the terraces have no paths of their own. As the precursor lands, a ligand already lets go of much of its hold on the metal, so its binding includes that, and its first barriers aren't those of the whole molecule. Whether a search finds such a form is partly chance, and can make similar precursors' binding differ by over 2 eV. The precursor's carbon has no sink in the model's main runs, so any that stays shuts the face, and limits the growth by assumption. A lack of deposition by the precursor alone, or a window's upper end, is therefore no sign that it's stable. In the other limit, if its carbon can also become graphite with no barrier, which may be too easy, the precursor alone still stops up to 650 °C in rev-vdW-DF2. Other residues, or fragments that don't reach bare C, can still shut the face, so that is no sign of stability either."}, {"member": "RhCp(CO)2", "note": "No temperature can be given in rev-vdW-DF2, r²SCAN+rVV10, optB88-vdW and RPBE. With shared crowding, 698 K. In the model all sites are alike, and each fragment and top has the best place that was found, so on this face every site can act as the step's edge, and the terraces have no paths of their own. As the precursor lands, a ligand already lets go of much of its hold on the metal, so its binding includes that, and its first barriers aren't those of the whole molecule. Whether a search finds such a form is partly chance, and can make similar precursors' binding differ by over 2 eV. The precursor's carbon has no sink in the model's main runs, so any that stays shuts the face, and limits the growth by assumption. A lack of deposition by the precursor alone, or a window's upper end, is therefore no sign that it's stable. In the other limit, if its carbon can also become graphite with no barrier, which may be too easy, the precursor alone first goes on depositing at 350 °C in rev-vdW-DF2. Only bare C atoms and chains become graphite, so any other fragments can jam the face, and delay that by over 100 K."}, {"member": "[RhCl(CO)2]2", "note": "In the model all sites are alike, and each fragment and top has the best place that was found, so on this face every site can act as the step's edge, and the terraces have no paths of their own. The precursor's carbon has no sink in the model's main runs, so any that stays shuts the face, and limits the growth by assumption. A lack of deposition by the precursor alone, or a window's upper end, is therefore no sign that it's stable. Only bare C atoms and chains become graphite, so any other fragments can jam the face, and delay that by over 100 K. RhCl3 (which is assumed to be as volatile as RhI3) leaves as fast as its vapour pressure in the model allows at 475 to 575 °C in rev-vdW-DF2; 550 to 650 °C in r²SCAN+rVV10; 525 to 650 °C in optB88-vdW. That rate is an upper bound, and the pressure can be several powers of ten off, so any etching, onset or end of growth there is unsure.", "rev-vdW-DF2": 448.0, "r²SCAN+rVV10": 498.0, "optB88-vdW": 473.0, "RPBE": 423.0}, {"member": "[RhCl(PF3)2]2", "note": "In the model all sites are alike, and each fragment and top has the best place that was found, so on this face every site can act as the step's edge, and the terraces have no paths of their own. RhCl3 (which is assumed to be as volatile as RhI3) leaves as fast as its vapour pressure in the model allows at 550 to 625 °C in r²SCAN+rVV10; 525 to 550 °C in optB88-vdW. That rate is an upper bound, and the pressure can be several powers of ten off, so any etching, onset or end of growth there is unsure.", "rev-vdW-DF2": 573.0, "r²SCAN+rVV10": 648.0, "optB88-vdW": 573.0, "RPBE": 523.0}], "agreement": {"margin": 25.0, "all methods but RPBE": {"on_each_member's_sign": {"agree": 4, "disagree": 0}, "on_each_pair's_order": {"agree": 4, "disagree": 0, "too_close_to_tell": 2}}, "all methods": {"on_each_member's_sign": {"agree": 4, "disagree": 0}, "on_each_pair's_order": {"agree": 4, "disagree": 0, "too_close_to_tell": 2}}, "optB88-vdW against rev-vdW-DF2": {"on_each_member's_sign": {"agree": 4, "disagree": 0}, "on_each_pair's_order": {"agree": 4, "disagree": 0, "too_close_to_tell": 2}, "mean_difference": -68.8, "mean_absolute_difference_as_percent_of_the_mean_size": 14.8, "mean_absolute_difference_in_changes_between_members_as_percent_of_their_mean_size": 76.3}, "r²SCAN+rVV10 against rev-vdW-DF2": {"on_each_member's_sign": {"agree": 3, "disagree": 0}, "on_each_pair's_order": {"agree": 3, "disagree": 0}, "mean_difference": 50.0, "mean_absolute_difference_as_percent_of_the_mean_size": 8.6, "mean_absolute_difference_in_changes_between_members_as_percent_of_their_mean_size": 18.2}, "RPBE against rev-vdW-DF2": {"on_each_member's_sign": {"agree": 3, "disagree": 0}, "on_each_pair's_order": {"agree": 3, "disagree": 0}, "mean_difference": -25.0, "mean_absolute_difference_as_percent_of_the_mean_size": 4.3, "mean_absolute_difference_in_changes_between_members_as_percent_of_their_mean_size": 18.2}}}, {"quantity": "the lowest temperature at which one dose of the precursor by itself leaves a C atom a nm² in broken ligands, in K", "methods_and_checks": ["Our own mean-field simulations of thermal ALD on one face of the film, every 25 °C from 50 to 650 °C, with rate constants from plane-wave DFT: rev-vdW-DF2's structures and vibrations, and each functional's single points. Doses are 10 Pa of the precursor for 2 s and 100 Pa of each co-reactant for 10 s. optB88-vdW is close kin to rev-vdW-DF2, and RPBE has no dispersion, which can give a molecule a false barrier to landing. The model has only the film's own surface and buries free carbon only where a quantity says so, so it can miss the decomposition that ends a real window. It assumes that by-products never return, so that an uphill cycle can run, that a dose of Si or B limits itself, and that just one layer of a compound film can react in a cycle, and mixes freely. It also assumes that H and a co-reactant's own species don't crowd the precursor's, though in DFT's layers they do. Many windows rest on that, so a note gives rev-vdW-DF2's value with shared crowding where it differs. Each cycle has its own list of steps, whose choice can change a carbon-bearing precursor's growth hundreds of times, and decide whether there is any. A full layer can jam, since a step's products need their whole size in it, which can give a false lack of growth. Growth counts as the film's where it's near its composition, the precursor doesn't go on depositing with its residues, and no one foreign solid stays favoured, with over one atom a nm² of its foreign elements on the face, through all the doses (in unlimited growth, the precursor's) of the last cycle, or of most of the last ones where they swing. One usually is after some dose, so a real film may be impure. Growth doesn't count as self-limited where a longer dose of the precursor, or of a co-reactant with Al or Zn, was found to raise the deposit steeply, to several layers. All four functionals put every checked deposition from a halide, a carbonyl or RuO4 too far uphill, by about half of its enthalpy's mean size, so a lack of growth, or etching, may be false even where they agree. This model missed our pass mark against published processes (70% of each outcome right, and temperatures within 50 K, better than guessing their median and 75% in order). So did an earlier version, whose cases guided its changes. It ran at its own doses, on flat faces, and is fitted to no case, but wasn't built blind to any. Growth counted, self-limited or not, at any temperature that the paper tried, unless one foreign solid stayed favoured. The figures are rev-vdW-DF2's. Its new cases are too few for a pass. Of 6 processes that grew the metal, it grew it in 3, but all of those are just old cases with one more dose. In 6 that grew an oxide or a nitride, it grew no metal, but nothing else either. For 7 precursors, its temperatures of decomposition were a mean 219 K from the published ones (42% of the absolute temperature; +162 K with its sign), or 120 K (23%; +40 K) if their carbon can become graphite, against 85 K for guessing their median. Many of the published ones are only upper bounds, and one is disputed. On the old cases, which are no test of the changes, it grew the metal in 19 of the 24 that did (RPBE in 4, and rev-vdW-DF2 in 2 if every adsorbate crowds every other), and wrongly in 3 of the 11 that didn't. It was off by 78 K (16%; +58 K) in 18 lowest reported temperatures of growth, against 47 K for guessing, and by 267 K (50%; +255 K) in 8 of decomposition, or 126 K (24%; +37 K) with graphite, against 86 K. Temperatures outside 50 to 650 °C count as those ends, and without graphite 9 of the 15 precursors didn't decompose below 650 °C. Most of the processes that grew the metal burn the ligands of Ru, Rh or Ir, and none confirms the model's growth from a chloride, or of a silicide or an aluminide. The model also missed our pass mark on published processes for Co, Cu, Ni, Pt, W and four nitrides, with no silicide or aluminide among them. They were listed beforehand, but the model was then changed after runs on closely related cycles, and a few weren't calculated. In rev-vdW-DF2 it grew the metal in 13 of 15 that did (7 if every adsorbate crowds every other, and 4 in RPBE), though two of those were only a Cu precursor's own decomposition. The count stayed at 13 until more of nitrogen's steps were added, which made it 14, but that came after these results had been seen, so the gain is no test. It grew the metal in just 2 of 12 more that had been set aside as poorer tests. It grew a conducting nitride in 2 of 10 that did, and only from 450 °C. Of 28 that gave an oxide, another nitride or nothing, it wrongly grew the conductor in 11 (4 with that crowding), and nothing in 14. With O₂ or O₃ as the only co-reactant, all 12 processes of Co, Cu, Ni and W really gave oxides, but it gave the metal in 7. It was off by a mean 122 K (23% of the absolute temperature; +89 K with its sign) in 11 lowest reported temperatures of growth, most of all on the nitrides, against 79 K for guessing their median. In 11 temperatures of decomposition, many only bounds and none on Cu or Ni, it was off by 264 K (51%; +264 K), or 135 K (26%; +84 K) with graphite, against 66 K. Those figures count as 650 °C the 2 that didn't grow below that, and the 7 that didn't decompose (1 with graphite)."], "members": [{"member": "Rh(C2H4)2(acac)", "note": "None up to 923 K in RPBE. Perhaps lower in rev-vdW-DF2, r²SCAN+rVV10 and optB88-vdW. In the model all sites are alike, and each fragment and top has the best place that was found, so on this face every site can act as the step's edge, and the terraces have no paths of their own. The precursor's carbon has no sink in the model's main runs, so any that stays shuts the face, and limits the growth by assumption. A lack of deposition by the precursor alone, or a window's upper end, is therefore no sign that it's stable. Only bare C atoms and chains become graphite, so any other fragments can jam the face, and delay that by over 100 K.", "rev-vdW-DF2": 323.0, "r²SCAN+rVV10": 323.0, "optB88-vdW": 323.0}, {"member": "Rh(C2H4)2Cp", "note": "Perhaps lower in rev-vdW-DF2, r²SCAN+rVV10, optB88-vdW and RPBE. In the model all sites are alike, and each fragment and top has the best place that was found, so on this face every site can act as the step's edge, and the terraces have no paths of their own. As the precursor lands, a ligand already lets go of much of its hold on the metal, so its binding includes that, and its first barriers aren't those of the whole molecule. Whether a search finds such a form is partly chance, and can make similar precursors' binding differ by over 2 eV. The precursor's carbon has no sink in the model's main runs, so any that stays shuts the face, and limits the growth by assumption. A lack of deposition by the precursor alone, or a window's upper end, is therefore no sign that it's stable. In the other limit, if its carbon can also become graphite with no barrier, which may be too easy, the precursor alone first goes on depositing at 325 °C in rev-vdW-DF2. Only bare C atoms and chains become graphite, so any other fragments can jam the face, and delay that by over 100 K.", "rev-vdW-DF2": 323.0, "r²SCAN+rVV10": 323.0, "optB88-vdW": 323.0, "RPBE": 323.0}, {"member": "Rh(CH2CHCH2)(CO)2", "note": "Perhaps lower in rev-vdW-DF2, r²SCAN+rVV10, optB88-vdW and RPBE. In the model all sites are alike, and each fragment and top has the best place that was found, so on this face every site can act as the step's edge, and the terraces have no paths of their own. As the precursor lands, a ligand already lets go of much of its hold on the metal, so its binding includes that, and its first barriers aren't those of the whole molecule. Whether a search finds such a form is partly chance, and can make similar precursors' binding differ by over 2 eV. The precursor's carbon has no sink in the model's main runs, so any that stays shuts the face, and limits the growth by assumption. A lack of deposition by the precursor alone, or a window's upper end, is therefore no sign that it's stable. Only bare C atoms and chains become graphite, so any other fragments can jam the face, and delay that by over 100 K.", "rev-vdW-DF2": 323.0, "r²SCAN+rVV10": 323.0, "optB88-vdW": 323.0, "RPBE": 323.0}, {"member": "Rh(CH2CHCH2)3", "note": "Perhaps lower in rev-vdW-DF2, r²SCAN+rVV10, optB88-vdW and RPBE. In the model all sites are alike, and each fragment and top has the best place that was found, so on this face every site can act as the step's edge, and the terraces have no paths of their own. As the precursor lands, a ligand already lets go of much of its hold on the metal, so its binding includes that, and its first barriers aren't those of the whole molecule. Whether a search finds such a form is partly chance, and can make similar precursors' binding differ by over 2 eV. The precursor's carbon has no sink in the model's main runs, so any that stays shuts the face, and limits the growth by assumption. A lack of deposition by the precursor alone, or a window's upper end, is therefore no sign that it's stable. In the other limit, if its carbon can also become graphite with no barrier, which may be too easy, the precursor alone first goes on depositing at 225 °C in rev-vdW-DF2. Only bare C atoms and chains become graphite, so any other fragments can jam the face, and delay that by over 100 K.", "rev-vdW-DF2": 323.0, "r²SCAN+rVV10": 323.0, "optB88-vdW": 323.0, "RPBE": 323.0}, {"member": "Rh(CH2CHCHCH2)Cp", "note": "Perhaps lower in rev-vdW-DF2, r²SCAN+rVV10 and optB88-vdW. In the model all sites are alike, and each fragment and top has the best place that was found, so on this face every site can act as the step's edge, and the terraces have no paths of their own. As the precursor lands, a ligand already lets go of much of its hold on the metal, so its binding includes that, and its first barriers aren't those of the whole molecule. Whether a search finds such a form is partly chance, and can make similar precursors' binding differ by over 2 eV. The precursor's carbon has no sink in the model's main runs, so any that stays shuts the face, and limits the growth by assumption. A lack of deposition by the precursor alone, or a window's upper end, is therefore no sign that it's stable. In the other limit, if its carbon can also become graphite with no barrier, which may be too easy, the precursor alone first goes on depositing at 325 °C in rev-vdW-DF2. Only bare C atoms and chains become graphite, so any other fragments can jam the face, and delay that by over 100 K.", "rev-vdW-DF2": 323.0, "r²SCAN+rVV10": 323.0, "optB88-vdW": 323.0, "RPBE": 348.0}, {"member": "Rh(EtCp)(chd)", "note": "Perhaps lower in rev-vdW-DF2, r²SCAN+rVV10, optB88-vdW and RPBE. At 450 to 650 °C in RPBE the deposit rises in step with the precursor's dose, though the precursor alone deposits almost nothing. That run has only the shared steps, and may crowd the precursor's own O, N or Si differently, so either result may be false. In the model all sites are alike, and each fragment and top has the best place that was found, so on this face every site can act as the step's edge, and the terraces have no paths of their own. As the precursor lands, a ligand already lets go of much of its hold on the metal, so its binding includes that, and its first barriers aren't those of the whole molecule. Whether a search finds such a form is partly chance, and can make similar precursors' binding differ by over 2 eV. The precursor's carbon has no sink in the model's main runs, so any that stays shuts the face, and limits the growth by assumption. A lack of deposition by the precursor alone, or a window's upper end, is therefore no sign that it's stable. Only bare C atoms and chains become graphite, so any other fragments can jam the face, and delay that by over 100 K.", "rev-vdW-DF2": 323.0, "r²SCAN+rVV10": 323.0, "optB88-vdW": 323.0, "RPBE": 323.0}, {"member": "Rh(EtCp)(cod)", "note": "None up to 923 K in RPBE. Perhaps lower in rev-vdW-DF2, r²SCAN+rVV10 and optB88-vdW. In the model all sites are alike, and each fragment and top has the best place that was found, so on this face every site can act as the step's edge, and the terraces have no paths of their own. As the precursor lands, a ligand already lets go of much of its hold on the metal, so its binding includes that, and its first barriers aren't those of the whole molecule. Whether a search finds such a form is partly chance, and can make similar precursors' binding differ by over 2 eV. The precursor's carbon has no sink in the model's main runs, so any that stays shuts the face, and limits the growth by assumption. A lack of deposition by the precursor alone, or a window's upper end, is therefore no sign that it's stable. Only bare C atoms and chains become graphite, so any other fragments can jam the face, and delay that by over 100 K.", "rev-vdW-DF2": 323.0, "r²SCAN+rVV10": 323.0, "optB88-vdW": 323.0}, {"member": "Rh(MeCp)(chd)", "note": "Perhaps lower in rev-vdW-DF2, r²SCAN+rVV10, optB88-vdW and RPBE. At 475 °C in optB88-vdW the deposit rises in step with the precursor's dose, though the precursor alone deposits almost nothing. That run has only the shared steps, and may crowd the precursor's own O, N or Si differently, so either result may be false. In the model all sites are alike, and each fragment and top has the best place that was found, so on this face every site can act as the step's edge, and the terraces have no paths of their own. As the precursor lands, a ligand already lets go of much of its hold on the metal, so its binding includes that, and its first barriers aren't those of the whole molecule. Whether a search finds such a form is partly chance, and can make similar precursors' binding differ by over 2 eV. The precursor's carbon has no sink in the model's main runs, so any that stays shuts the face, and limits the growth by assumption. A lack of deposition by the precursor alone, or a window's upper end, is therefore no sign that it's stable. In the other limit, if its carbon can also become graphite with no barrier, which may be too easy, the precursor alone first goes on depositing at 100 °C in rev-vdW-DF2. Only bare C atoms and chains become graphite, so any other fragments can jam the face, and delay that by over 100 K.", "rev-vdW-DF2": 323.0, "r²SCAN+rVV10": 323.0, "optB88-vdW": 323.0, "RPBE": 323.0}, {"member": "Rh(acac)(CO)2", "note": "Perhaps lower in rev-vdW-DF2, r²SCAN+rVV10, optB88-vdW and RPBE. In the model all sites are alike, and each fragment and top has the best place that was found, so on this face every site can act as the step's edge, and the terraces have no paths of their own. As the precursor lands, a ligand already lets go of much of its hold on the metal, so its binding includes that, and its first barriers aren't those of the whole molecule. Whether a search finds such a form is partly chance, and can make similar precursors' binding differ by over 2 eV. The precursor's carbon has no sink in the model's main runs, so any that stays shuts the face, and limits the growth by assumption. A lack of deposition by the precursor alone, or a window's upper end, is therefore no sign that it's stable. In the other limit, if its carbon can also become graphite with no barrier, which may be too easy, the precursor alone first goes on depositing at 125 °C in rev-vdW-DF2. Only bare C atoms and chains become graphite, so any other fragments can jam the face, and delay that by over 100 K.", "rev-vdW-DF2": 323.0, "r²SCAN+rVV10": 323.0, "optB88-vdW": 323.0, "RPBE": 323.0}, {"member": "Rh(acac)(cod)", "note": "Perhaps lower in rev-vdW-DF2, r²SCAN+rVV10, optB88-vdW and RPBE. In the model all sites are alike, and each fragment and top has the best place that was found, so on this face every site can act as the step's edge, and the terraces have no paths of their own. As the precursor lands, a ligand already lets go of much of its hold on the metal, so its binding includes that, and its first barriers aren't those of the whole molecule. Whether a search finds such a form is partly chance, and can make similar precursors' binding differ by over 2 eV. The precursor's carbon has no sink in the model's main runs, so any that stays shuts the face, and limits the growth by assumption. A lack of deposition by the precursor alone, or a window's upper end, is therefore no sign that it's stable. Only bare C atoms and chains become graphite, so any other fragments can jam the face, and delay that by over 100 K.", "rev-vdW-DF2": 323.0, "r²SCAN+rVV10": 323.0, "optB88-vdW": 323.0, "RPBE": 323.0}, {"member": "Rh(acac)3", "note": "None up to 923 K in RPBE. Perhaps lower in rev-vdW-DF2, r²SCAN+rVV10 and optB88-vdW. In the model all sites are alike, and each fragment and top has the best place that was found, so on this face every site can act as the step's edge, and the terraces have no paths of their own. The precursor's carbon has no sink in the model's main runs, so any that stays shuts the face, and limits the growth by assumption. A lack of deposition by the precursor alone, or a window's upper end, is therefore no sign that it's stable. Only bare C atoms and chains become graphite, so any other fragments can jam the face, and delay that by over 100 K.", "rev-vdW-DF2": 323.0, "r²SCAN+rVV10": 323.0, "optB88-vdW": 323.0}, {"member": "Rh(cod)Cp", "note": "None up to 923 K in RPBE. Perhaps lower in rev-vdW-DF2, r²SCAN+rVV10 and optB88-vdW. In the model all sites are alike, and each fragment and top has the best place that was found, so on this face every site can act as the step's edge, and the terraces have no paths of their own. As the precursor lands, a ligand already lets go of much of its hold on the metal, so its binding includes that, and its first barriers aren't those of the whole molecule. Whether a search finds such a form is partly chance, and can make similar precursors' binding differ by over 2 eV. The precursor's carbon has no sink in the model's main runs, so any that stays shuts the face, and limits the growth by assumption. A lack of deposition by the precursor alone, or a window's upper end, is therefore no sign that it's stable. In the other limit, if its carbon can also become graphite with no barrier, which may be too easy, the precursor alone first goes on depositing at 300 °C in rev-vdW-DF2. Only bare C atoms and chains become graphite, so any other fragments can jam the face, and delay that by over 100 K.", "rev-vdW-DF2": 323.0, "r²SCAN+rVV10": 323.0, "optB88-vdW": 323.0}, {"member": "Rh(hfac)(CO)2", "note": "Perhaps lower in rev-vdW-DF2, r²SCAN+rVV10, optB88-vdW and RPBE. In the model all sites are alike, and each fragment and top has the best place that was found, so on this face every site can act as the step's edge, and the terraces have no paths of their own. As the precursor lands, a ligand already lets go of much of its hold on the metal, so its binding includes that, and its first barriers aren't those of the whole molecule. Whether a search finds such a form is partly chance, and can make similar precursors' binding differ by over 2 eV. The precursor's carbon has no sink in the model's main runs, so any that stays shuts the face, and limits the growth by assumption. A lack of deposition by the precursor alone, or a window's upper end, is therefore no sign that it's stable. In the other limit, if its carbon can also become graphite with no barrier, which may be too easy, the precursor alone still stops up to 650 °C in rev-vdW-DF2. Other residues, or fragments that don't reach bare C, can still shut the face, so that is no sign of stability either.", "rev-vdW-DF2": 323.0, "r²SCAN+rVV10": 323.0, "optB88-vdW": 323.0, "RPBE": 323.0}, {"member": "RhCp(CO)2", "note": "Perhaps lower in rev-vdW-DF2, r²SCAN+rVV10 and optB88-vdW. In the model all sites are alike, and each fragment and top has the best place that was found, so on this face every site can act as the step's edge, and the terraces have no paths of their own. As the precursor lands, a ligand already lets go of much of its hold on the metal, so its binding includes that, and its first barriers aren't those of the whole molecule. Whether a search finds such a form is partly chance, and can make similar precursors' binding differ by over 2 eV. The precursor's carbon has no sink in the model's main runs, so any that stays shuts the face, and limits the growth by assumption. A lack of deposition by the precursor alone, or a window's upper end, is therefore no sign that it's stable. In the other limit, if its carbon can also become graphite with no barrier, which may be too easy, the precursor alone first goes on depositing at 350 °C in rev-vdW-DF2. Only bare C atoms and chains become graphite, so any other fragments can jam the face, and delay that by over 100 K.", "rev-vdW-DF2": 323.0, "r²SCAN+rVV10": 323.0, "optB88-vdW": 323.0, "RPBE": 373.0}, {"member": "[RhCl(CO)2]2", "note": "None up to 923 K in rev-vdW-DF2, r²SCAN+rVV10, optB88-vdW and RPBE. In the model all sites are alike, and each fragment and top has the best place that was found, so on this face every site can act as the step's edge, and the terraces have no paths of their own. The precursor's carbon has no sink in the model's main runs, so any that stays shuts the face, and limits the growth by assumption. A lack of deposition by the precursor alone, or a window's upper end, is therefore no sign that it's stable. Only bare C atoms and chains become graphite, so any other fragments can jam the face, and delay that by over 100 K. RhCl3 (which is assumed to be as volatile as RhI3) leaves as fast as its vapour pressure in the model allows at 475 to 575 °C in rev-vdW-DF2; 550 to 650 °C in r²SCAN+rVV10; 525 to 650 °C in optB88-vdW. That rate is an upper bound, and the pressure can be several powers of ten off, so any etching, onset or end of growth there is unsure."}], "agreement": {"margin": 25.0, "all methods but RPBE": {"on_each_member's_sign": {"agree": 14, "disagree": 0}, "on_each_pair's_order": {"agree": 0, "disagree": 0, "too_close_to_tell": 91}}, "all methods": {"on_each_member's_sign": {"agree": 14, "disagree": 0}, "on_each_pair's_order": {"agree": 0, "disagree": 0, "too_close_to_tell": 91}}, "r²SCAN+rVV10 against rev-vdW-DF2": {"on_each_member's_sign": {"agree": 14, "disagree": 0}, "on_each_pair's_order": {"agree": 0, "disagree": 0, "too_close_to_tell": 91}, "mean_difference": 0.0, "mean_absolute_difference_as_percent_of_the_mean_size": 0.0, "mean_absolute_difference_in_changes_between_members_as_percent_of_their_mean_size": null}, "optB88-vdW against rev-vdW-DF2": {"on_each_member's_sign": {"agree": 14, "disagree": 0}, "on_each_pair's_order": {"agree": 0, "disagree": 0, "too_close_to_tell": 91}, "mean_difference": 0.0, "mean_absolute_difference_as_percent_of_the_mean_size": 0.0, "mean_absolute_difference_in_changes_between_members_as_percent_of_their_mean_size": null}, "RPBE against rev-vdW-DF2": {"on_each_member's_sign": {"agree": 10, "disagree": 0}, "on_each_pair's_order": {"agree": 0, "disagree": 0, "too_close_to_tell": 45}, "mean_difference": 7.5, "mean_absolute_difference_as_percent_of_the_mean_size": 2.3, "mean_absolute_difference_in_changes_between_members_as_percent_of_their_mean_size": null}}}, {"quantity": "the lowest temperature at which the precursor by itself goes on depositing if its carbon can also become graphite with no barrier, in K", "methods_and_checks": ["Our own mean-field simulations of thermal ALD on one face of the film, every 25 °C from 50 to 650 °C, with rate constants from plane-wave DFT: rev-vdW-DF2's structures and vibrations, and each functional's single points. Doses are 10 Pa of the precursor for 2 s and 100 Pa of each co-reactant for 10 s. optB88-vdW is close kin to rev-vdW-DF2, and RPBE has no dispersion, which can give a molecule a false barrier to landing. The model has only the film's own surface and buries free carbon only where a quantity says so, so it can miss the decomposition that ends a real window. It assumes that by-products never return, so that an uphill cycle can run, that a dose of Si or B limits itself, and that just one layer of a compound film can react in a cycle, and mixes freely. It also assumes that H and a co-reactant's own species don't crowd the precursor's, though in DFT's layers they do. Many windows rest on that, so a note gives rev-vdW-DF2's value with shared crowding where it differs. Each cycle has its own list of steps, whose choice can change a carbon-bearing precursor's growth hundreds of times, and decide whether there is any. A full layer can jam, since a step's products need their whole size in it, which can give a false lack of growth. Growth counts as the film's where it's near its composition, the precursor doesn't go on depositing with its residues, and no one foreign solid stays favoured, with over one atom a nm² of its foreign elements on the face, through all the doses (in unlimited growth, the precursor's) of the last cycle, or of most of the last ones where they swing. One usually is after some dose, so a real film may be impure. Growth doesn't count as self-limited where a longer dose of the precursor, or of a co-reactant with Al or Zn, was found to raise the deposit steeply, to several layers. All four functionals put every checked deposition from a halide, a carbonyl or RuO4 too far uphill, by about half of its enthalpy's mean size, so a lack of growth, or etching, may be false even where they agree. This model missed our pass mark against published processes (70% of each outcome right, and temperatures within 50 K, better than guessing their median and 75% in order). So did an earlier version, whose cases guided its changes. It ran at its own doses, on flat faces, and is fitted to no case, but wasn't built blind to any. Growth counted, self-limited or not, at any temperature that the paper tried, unless one foreign solid stayed favoured. The figures are rev-vdW-DF2's. Its new cases are too few for a pass. Of 6 processes that grew the metal, it grew it in 3, but all of those are just old cases with one more dose. In 6 that grew an oxide or a nitride, it grew no metal, but nothing else either. For 7 precursors, its temperatures of decomposition were a mean 219 K from the published ones (42% of the absolute temperature; +162 K with its sign), or 120 K (23%; +40 K) if their carbon can become graphite, against 85 K for guessing their median. Many of the published ones are only upper bounds, and one is disputed. On the old cases, which are no test of the changes, it grew the metal in 19 of the 24 that did (RPBE in 4, and rev-vdW-DF2 in 2 if every adsorbate crowds every other), and wrongly in 3 of the 11 that didn't. It was off by 78 K (16%; +58 K) in 18 lowest reported temperatures of growth, against 47 K for guessing, and by 267 K (50%; +255 K) in 8 of decomposition, or 126 K (24%; +37 K) with graphite, against 86 K. Temperatures outside 50 to 650 °C count as those ends, and without graphite 9 of the 15 precursors didn't decompose below 650 °C. Most of the processes that grew the metal burn the ligands of Ru, Rh or Ir, and none confirms the model's growth from a chloride, or of a silicide or an aluminide. The model also missed our pass mark on published processes for Co, Cu, Ni, Pt, W and four nitrides, with no silicide or aluminide among them. They were listed beforehand, but the model was then changed after runs on closely related cycles, and a few weren't calculated. In rev-vdW-DF2 it grew the metal in 13 of 15 that did (7 if every adsorbate crowds every other, and 4 in RPBE), though two of those were only a Cu precursor's own decomposition. The count stayed at 13 until more of nitrogen's steps were added, which made it 14, but that came after these results had been seen, so the gain is no test. It grew the metal in just 2 of 12 more that had been set aside as poorer tests. It grew a conducting nitride in 2 of 10 that did, and only from 450 °C. Of 28 that gave an oxide, another nitride or nothing, it wrongly grew the conductor in 11 (4 with that crowding), and nothing in 14. With O₂ or O₃ as the only co-reactant, all 12 processes of Co, Cu, Ni and W really gave oxides, but it gave the metal in 7. It was off by a mean 122 K (23% of the absolute temperature; +89 K with its sign) in 11 lowest reported temperatures of growth, most of all on the nitrides, against 79 K for guessing their median. In 11 temperatures of decomposition, many only bounds and none on Cu or Ni, it was off by 264 K (51%; +264 K), or 135 K (26%; +84 K) with graphite, against 66 K. Those figures count as 650 °C the 2 that didn't grow below that, and the 7 that didn't decompose (1 with graphite)."], "members": [{"member": "Rh(C2H4)2(acac)", "note": "No temperature can be given in RPBE. In the model all sites are alike, and each fragment and top has the best place that was found, so on this face every site can act as the step's edge, and the terraces have no paths of their own. The precursor's carbon has no sink in the model's main runs, so any that stays shuts the face, and limits the growth by assumption. A lack of deposition by the precursor alone, or a window's upper end, is therefore no sign that it's stable. Only bare C atoms and chains become graphite, so any other fragments can jam the face, and delay that by over 100 K.", "rev-vdW-DF2": 423.0, "r²SCAN+rVV10": 448.0, "optB88-vdW": 423.0}, {"member": "Rh(C2H4)2Cp", "note": "With shared crowding, 473 K. In the model all sites are alike, and each fragment and top has the best place that was found, so on this face every site can act as the step's edge, and the terraces have no paths of their own. As the precursor lands, a ligand already lets go of much of its hold on the metal, so its binding includes that, and its first barriers aren't those of the whole molecule. Whether a search finds such a form is partly chance, and can make similar precursors' binding differ by over 2 eV. The precursor's carbon has no sink in the model's main runs, so any that stays shuts the face, and limits the growth by assumption. A lack of deposition by the precursor alone, or a window's upper end, is therefore no sign that it's stable. In the other limit, if its carbon can also become graphite with no barrier, which may be too easy, the precursor alone first goes on depositing at 325 °C in rev-vdW-DF2. Only bare C atoms and chains become graphite, so any other fragments can jam the face, and delay that by over 100 K.", "rev-vdW-DF2": 598.0, "r²SCAN+rVV10": 648.0, "optB88-vdW": 623.0, "RPBE": 448.0}, {"member": "Rh(CH2CHCH2)(CO)2", "note": "In the model all sites are alike, and each fragment and top has the best place that was found, so on this face every site can act as the step's edge, and the terraces have no paths of their own. As the precursor lands, a ligand already lets go of much of its hold on the metal, so its binding includes that, and its first barriers aren't those of the whole molecule. Whether a search finds such a form is partly chance, and can make similar precursors' binding differ by over 2 eV. The precursor's carbon has no sink in the model's main runs, so any that stays shuts the face, and limits the growth by assumption. A lack of deposition by the precursor alone, or a window's upper end, is therefore no sign that it's stable. Only bare C atoms and chains become graphite, so any other fragments can jam the face, and delay that by over 100 K.", "rev-vdW-DF2": 473.0, "r²SCAN+rVV10": 473.0, "optB88-vdW": 498.0, "RPBE": 448.0}, {"member": "Rh(CH2CHCH2)3", "note": "In the model all sites are alike, and each fragment and top has the best place that was found, so on this face every site can act as the step's edge, and the terraces have no paths of their own. As the precursor lands, a ligand already lets go of much of its hold on the metal, so its binding includes that, and its first barriers aren't those of the whole molecule. Whether a search finds such a form is partly chance, and can make similar precursors' binding differ by over 2 eV. The precursor's carbon has no sink in the model's main runs, so any that stays shuts the face, and limits the growth by assumption. A lack of deposition by the precursor alone, or a window's upper end, is therefore no sign that it's stable. In the other limit, if its carbon can also become graphite with no barrier, which may be too easy, the precursor alone first goes on depositing at 225 °C in rev-vdW-DF2. Only bare C atoms and chains become graphite, so any other fragments can jam the face, and delay that by over 100 K.", "rev-vdW-DF2": 498.0, "r²SCAN+rVV10": 498.0, "optB88-vdW": 523.0, "RPBE": 473.0}, {"member": "Rh(CH2CHCHCH2)Cp", "note": "With shared crowding, 473 K. In the model all sites are alike, and each fragment and top has the best place that was found, so on this face every site can act as the step's edge, and the terraces have no paths of their own. As the precursor lands, a ligand already lets go of much of its hold on the metal, so its binding includes that, and its first barriers aren't those of the whole molecule. Whether a search finds such a form is partly chance, and can make similar precursors' binding differ by over 2 eV. The precursor's carbon has no sink in the model's main runs, so any that stays shuts the face, and limits the growth by assumption. A lack of deposition by the precursor alone, or a window's upper end, is therefore no sign that it's stable. In the other limit, if its carbon can also become graphite with no barrier, which may be too easy, the precursor alone first goes on depositing at 325 °C in rev-vdW-DF2. Only bare C atoms and chains become graphite, so any other fragments can jam the face, and delay that by over 100 K.", "rev-vdW-DF2": 598.0, "r²SCAN+rVV10": 648.0, "optB88-vdW": 623.0, "RPBE": 523.0}, {"member": "Rh(EtCp)(chd)", "note": "Perhaps lower in RPBE. At 450 to 650 °C in RPBE the deposit rises in step with the precursor's dose, though the precursor alone deposits almost nothing. That run has only the shared steps, and may crowd the precursor's own O, N or Si differently, so either result may be false. In the model all sites are alike, and each fragment and top has the best place that was found, so on this face every site can act as the step's edge, and the terraces have no paths of their own. As the precursor lands, a ligand already lets go of much of its hold on the metal, so its binding includes that, and its first barriers aren't those of the whole molecule. Whether a search finds such a form is partly chance, and can make similar precursors' binding differ by over 2 eV. The precursor's carbon has no sink in the model's main runs, so any that stays shuts the face, and limits the growth by assumption. A lack of deposition by the precursor alone, or a window's upper end, is therefore no sign that it's stable. Only bare C atoms and chains become graphite, so any other fragments can jam the face, and delay that by over 100 K.", "rev-vdW-DF2": 548.0, "r²SCAN+rVV10": 573.0, "optB88-vdW": 548.0, "RPBE": 323.0}, {"member": "Rh(EtCp)(cod)", "note": "No temperature can be given in RPBE. In the model all sites are alike, and each fragment and top has the best place that was found, so on this face every site can act as the step's edge, and the terraces have no paths of their own. As the precursor lands, a ligand already lets go of much of its hold on the metal, so its binding includes that, and its first barriers aren't those of the whole molecule. Whether a search finds such a form is partly chance, and can make similar precursors' binding differ by over 2 eV. The precursor's carbon has no sink in the model's main runs, so any that stays shuts the face, and limits the growth by assumption. A lack of deposition by the precursor alone, or a window's upper end, is therefore no sign that it's stable. Only bare C atoms and chains become graphite, so any other fragments can jam the face, and delay that by over 100 K.", "rev-vdW-DF2": 548.0, "r²SCAN+rVV10": 573.0, "optB88-vdW": 548.0}, {"member": "Rh(MeCp)(chd)", "note": "No temperature can be given in RPBE. Perhaps lower in optB88-vdW. With shared crowding, 323 K. At 475 °C in optB88-vdW the deposit rises in step with the precursor's dose, though the precursor alone deposits almost nothing. That run has only the shared steps, and may crowd the precursor's own O, N or Si differently, so either result may be false. In the model all sites are alike, and each fragment and top has the best place that was found, so on this face every site can act as the step's edge, and the terraces have no paths of their own. As the precursor lands, a ligand already lets go of much of its hold on the metal, so its binding includes that, and its first barriers aren't those of the whole molecule. Whether a search finds such a form is partly chance, and can make similar precursors' binding differ by over 2 eV. The precursor's carbon has no sink in the model's main runs, so any that stays shuts the face, and limits the growth by assumption. A lack of deposition by the precursor alone, or a window's upper end, is therefore no sign that it's stable. In the other limit, if its carbon can also become graphite with no barrier, which may be too easy, the precursor alone first goes on depositing at 100 °C in rev-vdW-DF2. Only bare C atoms and chains become graphite, so any other fragments can jam the face, and delay that by over 100 K.", "rev-vdW-DF2": 373.0, "r²SCAN+rVV10": 548.0, "optB88-vdW": 323.0}, {"member": "Rh(acac)(CO)2", "note": "In the model all sites are alike, and each fragment and top has the best place that was found, so on this face every site can act as the step's edge, and the terraces have no paths of their own. As the precursor lands, a ligand already lets go of much of its hold on the metal, so its binding includes that, and its first barriers aren't those of the whole molecule. Whether a search finds such a form is partly chance, and can make similar precursors' binding differ by over 2 eV. The precursor's carbon has no sink in the model's main runs, so any that stays shuts the face, and limits the growth by assumption. A lack of deposition by the precursor alone, or a window's upper end, is therefore no sign that it's stable. In the other limit, if its carbon can also become graphite with no barrier, which may be too easy, the precursor alone first goes on depositing at 125 °C in rev-vdW-DF2. Only bare C atoms and chains become graphite, so any other fragments can jam the face, and delay that by over 100 K.", "rev-vdW-DF2": 398.0, "r²SCAN+rVV10": 423.0, "optB88-vdW": 423.0, "RPBE": 398.0}, {"member": "Rh(acac)(cod)", "note": "No temperature can be given in RPBE. In the model all sites are alike, and each fragment and top has the best place that was found, so on this face every site can act as the step's edge, and the terraces have no paths of their own. As the precursor lands, a ligand already lets go of much of its hold on the metal, so its binding includes that, and its first barriers aren't those of the whole molecule. Whether a search finds such a form is partly chance, and can make similar precursors' binding differ by over 2 eV. The precursor's carbon has no sink in the model's main runs, so any that stays shuts the face, and limits the growth by assumption. A lack of deposition by the precursor alone, or a window's upper end, is therefore no sign that it's stable. Only bare C atoms and chains become graphite, so any other fragments can jam the face, and delay that by over 100 K.", "rev-vdW-DF2": 548.0, "r²SCAN+rVV10": 623.0, "optB88-vdW": 523.0}, {"member": "Rh(acac)3", "note": "No temperature can be given in RPBE. In the model all sites are alike, and each fragment and top has the best place that was found, so on this face every site can act as the step's edge, and the terraces have no paths of their own. The precursor's carbon has no sink in the model's main runs, so any that stays shuts the face, and limits the growth by assumption. A lack of deposition by the precursor alone, or a window's upper end, is therefore no sign that it's stable. Only bare C atoms and chains become graphite, so any other fragments can jam the face, and delay that by over 100 K.", "rev-vdW-DF2": 473.0, "r²SCAN+rVV10": 523.0, "optB88-vdW": 473.0}, {"member": "Rh(cod)Cp", "note": "No temperature can be given in RPBE. With shared crowding, 598 K. In the model all sites are alike, and each fragment and top has the best place that was found, so on this face every site can act as the step's edge, and the terraces have no paths of their own. As the precursor lands, a ligand already lets go of much of its hold on the metal, so its binding includes that, and its first barriers aren't those of the whole molecule. Whether a search finds such a form is partly chance, and can make similar precursors' binding differ by over 2 eV. The precursor's carbon has no sink in the model's main runs, so any that stays shuts the face, and limits the growth by assumption. A lack of deposition by the precursor alone, or a window's upper end, is therefore no sign that it's stable. In the other limit, if its carbon can also become graphite with no barrier, which may be too easy, the precursor alone first goes on depositing at 300 °C in rev-vdW-DF2. Only bare C atoms and chains become graphite, so any other fragments can jam the face, and delay that by over 100 K.", "rev-vdW-DF2": 573.0, "r²SCAN+rVV10": 623.0, "optB88-vdW": 598.0}, {"member": "Rh(hfac)(CO)2", "note": "No temperature can be given in rev-vdW-DF2, optB88-vdW and RPBE. In the model all sites are alike, and each fragment and top has the best place that was found, so on this face every site can act as the step's edge, and the terraces have no paths of their own. As the precursor lands, a ligand already lets go of much of its hold on the metal, so its binding includes that, and its first barriers aren't those of the whole molecule. Whether a search finds such a form is partly chance, and can make similar precursors' binding differ by over 2 eV. The precursor's carbon has no sink in the model's main runs, so any that stays shuts the face, and limits the growth by assumption. A lack of deposition by the precursor alone, or a window's upper end, is therefore no sign that it's stable. In the other limit, if its carbon can also become graphite with no barrier, which may be too easy, the precursor alone still stops up to 650 °C in rev-vdW-DF2. Other residues, or fragments that don't reach bare C, can still shut the face, so that is no sign of stability either.", "r²SCAN+rVV10": 923.0}, {"member": "RhCp(CO)2", "note": "With shared crowding, 498 K. In the model all sites are alike, and each fragment and top has the best place that was found, so on this face every site can act as the step's edge, and the terraces have no paths of their own. As the precursor lands, a ligand already lets go of much of its hold on the metal, so its binding includes that, and its first barriers aren't those of the whole molecule. Whether a search finds such a form is partly chance, and can make similar precursors' binding differ by over 2 eV. The precursor's carbon has no sink in the model's main runs, so any that stays shuts the face, and limits the growth by assumption. A lack of deposition by the precursor alone, or a window's upper end, is therefore no sign that it's stable. In the other limit, if its carbon can also become graphite with no barrier, which may be too easy, the precursor alone first goes on depositing at 350 °C in rev-vdW-DF2. Only bare C atoms and chains become graphite, so any other fragments can jam the face, and delay that by over 100 K.", "rev-vdW-DF2": 623.0, "r²SCAN+rVV10": 673.0, "optB88-vdW": 623.0, "RPBE": 573.0}, {"member": "[RhCl(CO)2]2", "note": "In the model all sites are alike, and each fragment and top has the best place that was found, so on this face every site can act as the step's edge, and the terraces have no paths of their own. The precursor's carbon has no sink in the model's main runs, so any that stays shuts the face, and limits the growth by assumption. A lack of deposition by the precursor alone, or a window's upper end, is therefore no sign that it's stable. Only bare C atoms and chains become graphite, so any other fragments can jam the face, and delay that by over 100 K. RhCl3 (which is assumed to be as volatile as RhI3) leaves as fast as its vapour pressure in the model allows at 475 to 575 °C in rev-vdW-DF2; 550 to 650 °C in r²SCAN+rVV10; 525 to 650 °C in optB88-vdW. That rate is an upper bound, and the pressure can be several powers of ten off, so any etching, onset or end of growth there is unsure.", "rev-vdW-DF2": 448.0, "r²SCAN+rVV10": 498.0, "optB88-vdW": 473.0, "RPBE": 423.0}], "agreement": {"margin": 25.0, "all methods but RPBE": {"on_each_member's_sign": {"agree": 14, "disagree": 0}, "on_each_pair's_order": {"agree": 56, "disagree": 5, "too_close_to_tell": 30}}, "all methods": {"on_each_member's_sign": {"agree": 14, "disagree": 0}, "on_each_pair's_order": {"agree": 49, "disagree": 9, "too_close_to_tell": 33}}, "rev-vdW-DF2 against r²SCAN+rVV10": {"on_each_member's_sign": {"agree": 14, "disagree": 0}, "on_each_pair's_order": {"agree": 61, "disagree": 4, "too_close_to_tell": 26}, "mean_difference": -46.4, "mean_absolute_difference_as_percent_of_the_mean_size": 8.4, "mean_absolute_difference_in_changes_between_members_as_percent_of_their_mean_size": 42.5}, "optB88-vdW against r²SCAN+rVV10": {"on_each_member's_sign": {"agree": 14, "disagree": 0}, "on_each_pair's_order": {"agree": 59, "disagree": 5, "too_close_to_tell": 27}, "mean_difference": -39.3, "mean_absolute_difference_as_percent_of_the_mean_size": 8.4, "mean_absolute_difference_in_changes_between_members_as_percent_of_their_mean_size": 60.3}, "RPBE against r²SCAN+rVV10": {"on_each_member's_sign": {"agree": 8, "disagree": 0}, "on_each_pair's_order": {"agree": 14, "disagree": 4, "too_close_to_tell": 10}, "mean_difference": -103.0, "mean_absolute_difference_as_percent_of_the_mean_size": 18.6, "mean_absolute_difference_in_changes_between_members_as_percent_of_their_mean_size": 88.1}}}, {"quantity": "the width of the film's window of self-limited growth up to 400 °C, in K (25 for each temperature in it)", "methods_and_checks": ["Our own mean-field simulations of thermal ALD on one face of the film, every 25 °C from 50 to 650 °C, with rate constants from plane-wave DFT: rev-vdW-DF2's structures and vibrations, and each functional's single points. Doses are 10 Pa of the precursor for 2 s and 100 Pa of each co-reactant for 10 s. optB88-vdW is close kin to rev-vdW-DF2, and RPBE has no dispersion, which can give a molecule a false barrier to landing. The model has only the film's own surface and buries free carbon only where a quantity says so, so it can miss the decomposition that ends a real window. It assumes that by-products never return, so that an uphill cycle can run, that a dose of Si or B limits itself, and that just one layer of a compound film can react in a cycle, and mixes freely. It also assumes that H and a co-reactant's own species don't crowd the precursor's, though in DFT's layers they do. Many windows rest on that, so a note gives rev-vdW-DF2's value with shared crowding where it differs. Each cycle has its own list of steps, whose choice can change a carbon-bearing precursor's growth hundreds of times, and decide whether there is any. A full layer can jam, since a step's products need their whole size in it, which can give a false lack of growth. Growth counts as the film's where it's near its composition, the precursor doesn't go on depositing with its residues, and no one foreign solid stays favoured, with over one atom a nm² of its foreign elements on the face, through all the doses (in unlimited growth, the precursor's) of the last cycle, or of most of the last ones where they swing. One usually is after some dose, so a real film may be impure. Growth doesn't count as self-limited where a longer dose of the precursor, or of a co-reactant with Al or Zn, was found to raise the deposit steeply, to several layers. All four functionals put every checked deposition from a halide, a carbonyl or RuO4 too far uphill, by about half of its enthalpy's mean size, so a lack of growth, or etching, may be false even where they agree. This model missed our pass mark against published processes (70% of each outcome right, and temperatures within 50 K, better than guessing their median and 75% in order). So did an earlier version, whose cases guided its changes. It ran at its own doses, on flat faces, and is fitted to no case, but wasn't built blind to any. Growth counted, self-limited or not, at any temperature that the paper tried, unless one foreign solid stayed favoured. The figures are rev-vdW-DF2's. Its new cases are too few for a pass. Of 6 processes that grew the metal, it grew it in 3, but all of those are just old cases with one more dose. In 6 that grew an oxide or a nitride, it grew no metal, but nothing else either. For 7 precursors, its temperatures of decomposition were a mean 219 K from the published ones (42% of the absolute temperature; +162 K with its sign), or 120 K (23%; +40 K) if their carbon can become graphite, against 85 K for guessing their median. Many of the published ones are only upper bounds, and one is disputed. On the old cases, which are no test of the changes, it grew the metal in 19 of the 24 that did (RPBE in 4, and rev-vdW-DF2 in 2 if every adsorbate crowds every other), and wrongly in 3 of the 11 that didn't. It was off by 78 K (16%; +58 K) in 18 lowest reported temperatures of growth, against 47 K for guessing, and by 267 K (50%; +255 K) in 8 of decomposition, or 126 K (24%; +37 K) with graphite, against 86 K. Temperatures outside 50 to 650 °C count as those ends, and without graphite 9 of the 15 precursors didn't decompose below 650 °C. Most of the processes that grew the metal burn the ligands of Ru, Rh or Ir, and none confirms the model's growth from a chloride, or of a silicide or an aluminide. The model also missed our pass mark on published processes for Co, Cu, Ni, Pt, W and four nitrides, with no silicide or aluminide among them. They were listed beforehand, but the model was then changed after runs on closely related cycles, and a few weren't calculated. In rev-vdW-DF2 it grew the metal in 13 of 15 that did (7 if every adsorbate crowds every other, and 4 in RPBE), though two of those were only a Cu precursor's own decomposition. The count stayed at 13 until more of nitrogen's steps were added, which made it 14, but that came after these results had been seen, so the gain is no test. It grew the metal in just 2 of 12 more that had been set aside as poorer tests. It grew a conducting nitride in 2 of 10 that did, and only from 450 °C. Of 28 that gave an oxide, another nitride or nothing, it wrongly grew the conductor in 11 (4 with that crowding), and nothing in 14. With O₂ or O₃ as the only co-reactant, all 12 processes of Co, Cu, Ni and W really gave oxides, but it gave the metal in 7. It was off by a mean 122 K (23% of the absolute temperature; +89 K with its sign) in 11 lowest reported temperatures of growth, most of all on the nitrides, against 79 K for guessing their median. In 11 temperatures of decomposition, many only bounds and none on Cu or Ni, it was off by 264 K (51%; +264 K), or 135 K (26%; +84 K) with graphite, against 66 K. Those figures count as 650 °C the 2 that didn't grow below that, and the 7 that didn't decompose (1 with graphite)."], "members": [{"member": "Rh(C2H4)2(acac)", "note": "With shared crowding, 50 K. The precursor's own deposition leaves 0 K of rev-vdW-DF2's window if its carbon can also become graphite with no barrier. At 350 °C rev-vdW-DF2 favours solid C after Rh(C2H4)2(acac), by 0.83 eV an atom. The model keeps such atoms on top, for another dose to remove, so a real film may be less pure, or that solid. In the model all sites are alike, and each fragment and top has the best place that was found, so on this face every site can act as the step's edge, and the terraces have no paths of their own. The precursor's carbon has no sink in the model's main runs, so any that stays shuts the face, and limits the growth by assumption. A lack of deposition by the precursor alone, or a window's upper end, is therefore no sign that it's stable. Only bare C atoms and chains become graphite, so any other fragments can jam the face, and delay that by over 100 K.", "RPBE": 0.0}, {"member": "Rh(C2H4)2Cp", "note": "With shared crowding, 25 K. The precursor's own deposition leaves 0 K of rev-vdW-DF2's window if its carbon can also become graphite with no barrier. At 375 °C rev-vdW-DF2 favours solid C after Rh(C2H4)2Cp, by 0.98 eV an atom. The model keeps such atoms on top, for another dose to remove, so a real film may be less pure, or that solid. In the model all sites are alike, and each fragment and top has the best place that was found, so on this face every site can act as the step's edge, and the terraces have no paths of their own. As the precursor lands, a ligand already lets go of much of its hold on the metal, so its binding includes that, and its first barriers aren't those of the whole molecule. Whether a search finds such a form is partly chance, and can make similar precursors' binding differ by over 2 eV. The precursor's carbon has no sink in the model's main runs, so any that stays shuts the face, and limits the growth by assumption. A lack of deposition by the precursor alone, or a window's upper end, is therefore no sign that it's stable. In the other limit, if its carbon can also become graphite with no barrier, which may be too easy, the precursor alone first goes on depositing at 325 °C in rev-vdW-DF2. Only bare C atoms and chains become graphite, so any other fragments can jam the face, and delay that by over 100 K.", "rev-vdW-DF2": 75.0, "r²SCAN+rVV10": 100.0, "optB88-vdW": 100.0}, {"member": "Rh(CH2CHCH2)(CO)2", "note": "With shared crowding, 0 K. The precursor's own deposition leaves 0 K of rev-vdW-DF2's window if its carbon can also become graphite with no barrier. At 375 °C rev-vdW-DF2 favours solid C after Rh(CH2CHCH2)(CO)2, by 1.14 eV an atom. The model keeps such atoms on top, for another dose to remove, so a real film may be less pure, or that solid. In the model all sites are alike, and each fragment and top has the best place that was found, so on this face every site can act as the step's edge, and the terraces have no paths of their own. As the precursor lands, a ligand already lets go of much of its hold on the metal, so its binding includes that, and its first barriers aren't those of the whole molecule. Whether a search finds such a form is partly chance, and can make similar precursors' binding differ by over 2 eV. The precursor's carbon has no sink in the model's main runs, so any that stays shuts the face, and limits the growth by assumption. A lack of deposition by the precursor alone, or a window's upper end, is therefore no sign that it's stable. Only bare C atoms and chains become graphite, so any other fragments can jam the face, and delay that by over 100 K.", "rev-vdW-DF2": 100.0, "r²SCAN+rVV10": 125.0, "optB88-vdW": 50.0}, {"member": "Rh(CH2CHCH2)3", "note": "With shared crowding, 50 K. The precursor's own deposition leaves 0 K of rev-vdW-DF2's window if its carbon can also become graphite with no barrier. At 375 °C rev-vdW-DF2 favours solid C after Rh(CH2CHCH2)3, by 1.08 eV an atom. The model keeps such atoms on top, for another dose to remove, so a real film may be less pure, or that solid. In the model all sites are alike, and each fragment and top has the best place that was found, so on this face every site can act as the step's edge, and the terraces have no paths of their own. As the precursor lands, a ligand already lets go of much of its hold on the metal, so its binding includes that, and its first barriers aren't those of the whole molecule. Whether a search finds such a form is partly chance, and can make similar precursors' binding differ by over 2 eV. The precursor's carbon has no sink in the model's main runs, so any that stays shuts the face, and limits the growth by assumption. A lack of deposition by the precursor alone, or a window's upper end, is therefore no sign that it's stable. In the other limit, if its carbon can also become graphite with no barrier, which may be too easy, the precursor alone first goes on depositing at 225 °C in rev-vdW-DF2. Only bare C atoms and chains become graphite, so any other fragments can jam the face, and delay that by over 100 K.", "rev-vdW-DF2": 100.0, "r²SCAN+rVV10": 125.0, "optB88-vdW": 125.0}, {"member": "Rh(CH2CHCHCH2)Cp", "note": "With shared crowding, 25 K. The precursor's own deposition leaves 0 K of rev-vdW-DF2's window if its carbon can also become graphite with no barrier. At 375 °C rev-vdW-DF2 favours solid C after Rh(CH2CHCHCH2)Cp, by 1.08 eV an atom. The model keeps such atoms on top, for another dose to remove, so a real film may be less pure, or that solid. In the model all sites are alike, and each fragment and top has the best place that was found, so on this face every site can act as the step's edge, and the terraces have no paths of their own. As the precursor lands, a ligand already lets go of much of its hold on the metal, so its binding includes that, and its first barriers aren't those of the whole molecule. Whether a search finds such a form is partly chance, and can make similar precursors' binding differ by over 2 eV. The precursor's carbon has no sink in the model's main runs, so any that stays shuts the face, and limits the growth by assumption. A lack of deposition by the precursor alone, or a window's upper end, is therefore no sign that it's stable. In the other limit, if its carbon can also become graphite with no barrier, which may be too easy, the precursor alone first goes on depositing at 325 °C in rev-vdW-DF2. Only bare C atoms and chains become graphite, so any other fragments can jam the face, and delay that by over 100 K.", "rev-vdW-DF2": 75.0, "r²SCAN+rVV10": 75.0, "optB88-vdW": 100.0, "RPBE": 125.0}, {"member": "Rh(EtCp)(chd)", "note": "With shared crowding, 0 K. The precursor's own deposition leaves 0 K of rev-vdW-DF2's window if its carbon can also become graphite with no barrier. At 375 °C rev-vdW-DF2 favours solid C after Rh(EtCp)(chd), by 0.70 eV an atom. The model keeps such atoms on top, for another dose to remove, so a real film may be less pure, or that solid. At 450 to 650 °C in RPBE the deposit rises in step with the precursor's dose, though the precursor alone deposits almost nothing. That run has only the shared steps, and may crowd the precursor's own O, N or Si differently, so either result may be false. In the model all sites are alike, and each fragment and top has the best place that was found, so on this face every site can act as the step's edge, and the terraces have no paths of their own. As the precursor lands, a ligand already lets go of much of its hold on the metal, so its binding includes that, and its first barriers aren't those of the whole molecule. Whether a search finds such a form is partly chance, and can make similar precursors' binding differ by over 2 eV. The precursor's carbon has no sink in the model's main runs, so any that stays shuts the face, and limits the growth by assumption. A lack of deposition by the precursor alone, or a window's upper end, is therefore no sign that it's stable. Only bare C atoms and chains become graphite, so any other fragments can jam the face, and delay that by over 100 K. Only thresholds tell the two apart, so it may still rise in step with the dose. ", "rev-vdW-DF2": 75.0, "r²SCAN+rVV10": 50.0, "optB88-vdW": 75.0, "RPBE": 0.0}, {"member": "Rh(EtCp)(cod)", "note": "With shared crowding, 0 K. The precursor's own deposition leaves 0 K of rev-vdW-DF2's window if its carbon can also become graphite with no barrier. At 375 °C rev-vdW-DF2 favours solid C after Rh(EtCp)(cod), by 0.67 eV an atom. The model keeps such atoms on top, for another dose to remove, so a real film may be less pure, or that solid. In the model all sites are alike, and each fragment and top has the best place that was found, so on this face every site can act as the step's edge, and the terraces have no paths of their own. As the precursor lands, a ligand already lets go of much of its hold on the metal, so its binding includes that, and its first barriers aren't those of the whole molecule. Whether a search finds such a form is partly chance, and can make similar precursors' binding differ by over 2 eV. The precursor's carbon has no sink in the model's main runs, so any that stays shuts the face, and limits the growth by assumption. A lack of deposition by the precursor alone, or a window's upper end, is therefore no sign that it's stable. Only bare C atoms and chains become graphite, so any other fragments can jam the face, and delay that by over 100 K.", "rev-vdW-DF2": 75.0, "r²SCAN+rVV10": 50.0, "optB88-vdW": 75.0, "RPBE": 0.0}, {"member": "Rh(MeCp)(chd)", "note": "With shared crowding, 0 K. The precursor's own deposition leaves 0 K of rev-vdW-DF2's window if its carbon can also become graphite with no barrier. At 375 °C rev-vdW-DF2 favours solid C after Rh(MeCp)(chd), by 0.83 eV an atom. The model keeps such atoms on top, for another dose to remove, so a real film may be less pure, or that solid. At 475 °C in optB88-vdW the deposit rises in step with the precursor's dose, though the precursor alone deposits almost nothing. That run has only the shared steps, and may crowd the precursor's own O, N or Si differently, so either result may be false. In the model all sites are alike, and each fragment and top has the best place that was found, so on this face every site can act as the step's edge, and the terraces have no paths of their own. As the precursor lands, a ligand already lets go of much of its hold on the metal, so its binding includes that, and its first barriers aren't those of the whole molecule. Whether a search finds such a form is partly chance, and can make similar precursors' binding differ by over 2 eV. The precursor's carbon has no sink in the model's main runs, so any that stays shuts the face, and limits the growth by assumption. A lack of deposition by the precursor alone, or a window's upper end, is therefore no sign that it's stable. In the other limit, if its carbon can also become graphite with no barrier, which may be too easy, the precursor alone first goes on depositing at 100 °C in rev-vdW-DF2. Only bare C atoms and chains become graphite, so any other fragments can jam the face, and delay that by over 100 K. Only thresholds tell the two apart, so it may still rise in step with the dose. ", "rev-vdW-DF2": 75.0, "r²SCAN+rVV10": 50.0, "optB88-vdW": 0.0, "RPBE": 0.0}, {"member": "Rh(acac)(CO)2", "note": "With shared crowding, 50 K. The precursor's own deposition leaves 0 K of rev-vdW-DF2's window if its carbon can also become graphite with no barrier. At 325 °C rev-vdW-DF2 favours solid C after Rh(acac)(CO)2, by 1.02 eV an atom. The model keeps such atoms on top, for another dose to remove, so a real film may be less pure, or that solid. In the model all sites are alike, and each fragment and top has the best place that was found, so on this face every site can act as the step's edge, and the terraces have no paths of their own. As the precursor lands, a ligand already lets go of much of its hold on the metal, so its binding includes that, and its first barriers aren't those of the whole molecule. Whether a search finds such a form is partly chance, and can make similar precursors' binding differ by over 2 eV. The precursor's carbon has no sink in the model's main runs, so any that stays shuts the face, and limits the growth by assumption. A lack of deposition by the precursor alone, or a window's upper end, is therefore no sign that it's stable. In the other limit, if its carbon can also become graphite with no barrier, which may be too easy, the precursor alone first goes on depositing at 125 °C in rev-vdW-DF2. Only bare C atoms and chains become graphite, so any other fragments can jam the face, and delay that by over 100 K."}, {"member": "Rh(acac)(cod)", "note": "With shared crowding, 25 K. The precursor's own deposition leaves 0 K of rev-vdW-DF2's window if its carbon can also become graphite with no barrier. At 375 °C rev-vdW-DF2 favours solid C after Rh(acac)(cod), by 0.79 eV an atom. The model keeps such atoms on top, for another dose to remove, so a real film may be less pure, or that solid. In the model all sites are alike, and each fragment and top has the best place that was found, so on this face every site can act as the step's edge, and the terraces have no paths of their own. As the precursor lands, a ligand already lets go of much of its hold on the metal, so its binding includes that, and its first barriers aren't those of the whole molecule. Whether a search finds such a form is partly chance, and can make similar precursors' binding differ by over 2 eV. The precursor's carbon has no sink in the model's main runs, so any that stays shuts the face, and limits the growth by assumption. A lack of deposition by the precursor alone, or a window's upper end, is therefore no sign that it's stable. Only bare C atoms and chains become graphite, so any other fragments can jam the face, and delay that by over 100 K.", "rev-vdW-DF2": 75.0, "r²SCAN+rVV10": 75.0, "optB88-vdW": 75.0, "RPBE": 0.0}, {"member": "Rh(acac)3", "note": "With shared crowding, 50 K. The precursor's own deposition leaves 0 K of rev-vdW-DF2's window if its carbon can also become graphite with no barrier. At 325 °C rev-vdW-DF2 favours solid C after Rh(acac)3, by 0.61 eV an atom. The model keeps such atoms on top, for another dose to remove, so a real film may be less pure, or that solid. In the model all sites are alike, and each fragment and top has the best place that was found, so on this face every site can act as the step's edge, and the terraces have no paths of their own. The precursor's carbon has no sink in the model's main runs, so any that stays shuts the face, and limits the growth by assumption. A lack of deposition by the precursor alone, or a window's upper end, is therefore no sign that it's stable. Only bare C atoms and chains become graphite, so any other fragments can jam the face, and delay that by over 100 K.", "RPBE": 0.0}, {"member": "Rh(cod)Cp", "note": "With shared crowding, 0 K. The precursor's own deposition leaves 0 K of rev-vdW-DF2's window if its carbon can also become graphite with no barrier. At 375 °C rev-vdW-DF2 favours solid C after Rh(cod)Cp, by 1.07 eV an atom. The model keeps such atoms on top, for another dose to remove, so a real film may be less pure, or that solid. In the model all sites are alike, and each fragment and top has the best place that was found, so on this face every site can act as the step's edge, and the terraces have no paths of their own. As the precursor lands, a ligand already lets go of much of its hold on the metal, so its binding includes that, and its first barriers aren't those of the whole molecule. Whether a search finds such a form is partly chance, and can make similar precursors' binding differ by over 2 eV. The precursor's carbon has no sink in the model's main runs, so any that stays shuts the face, and limits the growth by assumption. A lack of deposition by the precursor alone, or a window's upper end, is therefore no sign that it's stable. In the other limit, if its carbon can also become graphite with no barrier, which may be too easy, the precursor alone first goes on depositing at 300 °C in rev-vdW-DF2. Only bare C atoms and chains become graphite, so any other fragments can jam the face, and delay that by over 100 K. Such swings need the model's uniform layer, and may not be real.", "rev-vdW-DF2": 75.0, "r²SCAN+rVV10": 50.0, "optB88-vdW": 75.0, "RPBE": 0.0}, {"member": "Rh(hfac)(CO)2", "note": "With shared crowding, 75 K. At 325 °C rev-vdW-DF2 favours solid C after Rh(hfac)(CO)2, by 0.82 eV an atom. The model keeps such atoms on top, for another dose to remove, so a real film may be less pure, or that solid. In the model all sites are alike, and each fragment and top has the best place that was found, so on this face every site can act as the step's edge, and the terraces have no paths of their own. As the precursor lands, a ligand already lets go of much of its hold on the metal, so its binding includes that, and its first barriers aren't those of the whole molecule. Whether a search finds such a form is partly chance, and can make similar precursors' binding differ by over 2 eV. The precursor's carbon has no sink in the model's main runs, so any that stays shuts the face, and limits the growth by assumption. A lack of deposition by the precursor alone, or a window's upper end, is therefore no sign that it's stable. In the other limit, if its carbon can also become graphite with no barrier, which may be too easy, the precursor alone still stops up to 650 °C in rev-vdW-DF2. Other residues, or fragments that don't reach bare C, can still shut the face, so that is no sign of stability either."}, {"member": "RhCp(CO)2", "note": "With shared crowding, 0 K. The precursor's own deposition leaves 0 K of rev-vdW-DF2's window if its carbon can also become graphite with no barrier. At 375 °C rev-vdW-DF2 favours solid C after RhCp(CO)2, by 1.15 eV an atom. The model keeps such atoms on top, for another dose to remove, so a real film may be less pure, or that solid. In the model all sites are alike, and each fragment and top has the best place that was found, so on this face every site can act as the step's edge, and the terraces have no paths of their own. As the precursor lands, a ligand already lets go of much of its hold on the metal, so its binding includes that, and its first barriers aren't those of the whole molecule. Whether a search finds such a form is partly chance, and can make similar precursors' binding differ by over 2 eV. The precursor's carbon has no sink in the model's main runs, so any that stays shuts the face, and limits the growth by assumption. A lack of deposition by the precursor alone, or a window's upper end, is therefore no sign that it's stable. In the other limit, if its carbon can also become graphite with no barrier, which may be too easy, the precursor alone first goes on depositing at 350 °C in rev-vdW-DF2. Only bare C atoms and chains become graphite, so any other fragments can jam the face, and delay that by over 100 K.", "rev-vdW-DF2": 75.0, "r²SCAN+rVV10": 75.0, "optB88-vdW": 100.0, "RPBE": 125.0}, {"member": "[RhCl(CO)2]2", "note": "With shared crowding, 75 K. In the model all sites are alike, and each fragment and top has the best place that was found, so on this face every site can act as the step's edge, and the terraces have no paths of their own. The precursor's carbon has no sink in the model's main runs, so any that stays shuts the face, and limits the growth by assumption. A lack of deposition by the precursor alone, or a window's upper end, is therefore no sign that it's stable. Only bare C atoms and chains become graphite, so any other fragments can jam the face, and delay that by over 100 K. RhCl3 (which is assumed to be as volatile as RhI3) leaves as fast as its vapour pressure in the model allows at 475 to 575 °C in rev-vdW-DF2; 550 to 650 °C in r²SCAN+rVV10; 525 to 650 °C in optB88-vdW. That rate is an upper bound, and the pressure can be several powers of ten off, so any etching, onset or end of growth there is unsure."}, {"member": "[RhCl(PF3)2]2", "note": "In the model all sites are alike, and each fragment and top has the best place that was found, so on this face every site can act as the step's edge, and the terraces have no paths of their own. RhCl3 (which is assumed to be as volatile as RhI3) leaves as fast as its vapour pressure in the model allows at 550 to 625 °C in r²SCAN+rVV10; 525 to 550 °C in optB88-vdW. That rate is an upper bound, and the pressure can be several powers of ten off, so any etching, onset or end of growth there is unsure.", "rev-vdW-DF2": 225.0, "r²SCAN+rVV10": 225.0, "optB88-vdW": 225.0}]}]}